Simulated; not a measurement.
{"series": "Thermal ALD on Rh(211) with O2 and then H2", "what_changes": "the metal's precursor", "about": "These values are gathered from the members' own records, and the series may have further members that aren't given here. A pair of members is compared in the methods that have both. The methods disagree on it if two put it in opposite orders, each by more than any stated margin, and it's otherwise too close to tell if one is within that margin. Signs are counted likewise. A percentage is null where the mean size is within the margin. Agreement between methods doesn't show that they're right.", "quantities": [{"quantity": "the lowest temperature at which the film grows, limited or not, in K", "methods_and_checks": ["Our own mean-field simulations of thermal ALD on one face of the film, every 25 °C from 50 to 650 °C, with rate constants from plane-wave DFT: rev-vdW-DF2's structures and vibrations, and each functional's single points. Doses are 10 Pa of the precursor for 2 s and 100 Pa of each co-reactant for 10 s. optB88-vdW is close kin to rev-vdW-DF2, and RPBE has no dispersion, which can give a molecule a false barrier to landing. The model has only the film's own surface and buries free carbon only where a quantity says so, so it can miss the decomposition that ends a real window. It assumes that by-products never return, so that an uphill cycle can run, that a dose of Si or B limits itself, and that just one layer of a compound film can react in a cycle, and mixes freely. It also assumes that H and a co-reactant's own species don't crowd the precursor's, though in DFT's layers they do. Many windows rest on that, so a note gives rev-vdW-DF2's value with shared crowding where it differs. Each cycle has its own list of steps, whose choice can change a carbon-bearing precursor's growth hundreds of times, and decide whether there is any. A full layer can jam, since a step's products need their whole size in it, which can give a false lack of growth. Growth counts as the film's where it's near its composition, the precursor doesn't go on depositing with its residues, and no one foreign solid stays favoured, with over one atom a nm² of its foreign elements on the face, through all the doses (in unlimited growth, the precursor's) of the last cycle, or of most of the last ones where they swing. One usually is after some dose, so a real film may be impure. Growth doesn't count as self-limited where a longer dose of the precursor, or of a co-reactant with Al or Zn, was found to raise the deposit steeply, to several layers. All four functionals put every checked deposition from a halide, a carbonyl or RuO4 too far uphill, by about half of its enthalpy's mean size, so a lack of growth, or etching, may be false even where they agree. This model missed our pass mark against published processes (70% of each outcome right, and temperatures within 50 K, better than guessing their median and 75% in order). So did an earlier version, whose cases guided its changes. It ran at its own doses, on flat faces, and is fitted to no case, but wasn't built blind to any. Growth counted, self-limited or not, at any temperature that the paper tried, unless one foreign solid stayed favoured. The figures are rev-vdW-DF2's. Its new cases are too few for a pass. Of 6 processes that grew the metal, it grew it in 3, but all of those are just old cases with one more dose. In 6 that grew an oxide or a nitride, it grew no metal, but nothing else either. For 7 precursors, its temperatures of decomposition were a mean 219 K from the published ones (42% of the absolute temperature; +162 K with its sign), or 120 K (23%; +40 K) if their carbon can become graphite, against 85 K for guessing their median. Many of the published ones are only upper bounds, and one is disputed. On the old cases, which are no test of the changes, it grew the metal in 19 of the 24 that did (RPBE in 4, and rev-vdW-DF2 in 2 if every adsorbate crowds every other), and wrongly in 3 of the 11 that didn't. It was off by 78 K (16%; +58 K) in 18 lowest reported temperatures of growth, against 47 K for guessing, and by 267 K (50%; +255 K) in 8 of decomposition, or 126 K (24%; +37 K) with graphite, against 86 K. Temperatures outside 50 to 650 °C count as those ends, and without graphite 9 of the 15 precursors didn't decompose below 650 °C. Most of the processes that grew the metal burn the ligands of Ru, Rh or Ir, and none confirms the model's growth from a chloride, or of a silicide or an aluminide. The model also missed our pass mark on published processes for Co, Cu, Ni, Pt, W and four nitrides, with no silicide or aluminide among them. They were listed beforehand, but the model was then changed after runs on closely related cycles, and a few weren't calculated. In rev-vdW-DF2 it grew the metal in 13 of 15 that did (7 if every adsorbate crowds every other, and 4 in RPBE), though two of those were only a Cu precursor's own decomposition. The count stayed at 13 until more of nitrogen's steps were added, which made it 14, but that came after these results had been seen, so the gain is no test. It grew the metal in just 2 of 12 more that had been set aside as poorer tests. It grew a conducting nitride in 2 of 10 that did, and only from 450 °C. Of 28 that gave an oxide, another nitride or nothing, it wrongly grew the conductor in 11 (4 with that crowding), and nothing in 14. With O₂ or O₃ as the only co-reactant, all 12 processes of Co, Cu, Ni and W really gave oxides, but it gave the metal in 7. It was off by a mean 122 K (23% of the absolute temperature; +89 K with its sign) in 11 lowest reported temperatures of growth, most of all on the nitrides, against 79 K for guessing their median. In 11 temperatures of decomposition, many only bounds and none on Cu or Ni, it was off by 264 K (51%; +264 K), or 135 K (26%; +84 K) with graphite, against 66 K. Those figures count as 650 °C the 2 that didn't grow below that, and the 7 that didn't decompose (1 with graphite)."], "members": [{"member": "Rh(C2H4)2(acac)", "note": "None up to 923 K in RPBE. With shared crowding, 398 K. At 250 °C rev-vdW-DF2 favours solid C after Rh(C2H4)2(acac), by 0.89 eV an atom; and RhO2 after O2, by 0.48 eV an atom. The model keeps such atoms on top, for another dose to remove, so a real film may be less pure, or that solid. In the model all sites are alike, and each fragment and top has the best place that was found, so on this face every site can act as the step's edge, and the terraces have no paths of their own. The precursor's carbon has no sink in the model's main runs, so any that stays shuts the face, and limits the growth by assumption. A lack of deposition by the precursor alone, or a window's upper end, is therefore no sign that it's stable. Only bare C atoms and chains become graphite, so any other fragments can jam the face, and delay that by over 100 K. RhO2 leaves as fast as its vapour pressure in the model allows at 350 to 425 °C in RPBE. That rate is an upper bound, and the pressure can be several powers of ten off, so any etching, onset or end of growth there is unsure. At 50 °C in RPBE the cycles don't settle, but swing, and their mean is given. Such swings need the model's uniform layer, and may not be real. Near or below the simulated amounts of C* and O*, DFT's layers rebuild the face or react, so their saturation is unsure, and a real face may go on reacting.", "rev-vdW-DF2": 348.0, "r²SCAN+rVV10": 348.0, "optB88-vdW": 348.0}, {"member": "Rh(C2H4)2Cp", "note": "With shared crowding, 473 K. The model keeps such atoms on top, for another dose to remove, so a real film may be less pure, or that solid. In the model all sites are alike, and each fragment and top has the best place that was found, so on this face every site can act as the step's edge, and the terraces have no paths of their own. As the precursor lands, a ligand already lets go of much of its hold on the metal, so its binding includes that, and its first barriers aren't those of the whole molecule. Whether a search finds such a form is partly chance, and can make similar precursors' binding differ by over 2 eV. The precursor's carbon has no sink in the model's main runs, so any that stays shuts the face, and limits the growth by assumption. A lack of deposition by the precursor alone, or a window's upper end, is therefore no sign that it's stable. Only bare C atoms and chains become graphite, so any other fragments can jam the face, and delay that by over 100 K. RhO2 leaves as fast as its vapour pressure in the model allows at 350 to 425 °C in RPBE. That rate is an upper bound, and the pressure can be several powers of ten off, so any etching, onset or end of growth there is unsure. Such swings need the model's uniform layer, and may not be real. Up to 400 °C the film is etched as RhO2 in only some functionals (400 °C in RPBE), so that may be their error. At 400 °C that gas's vapour pressure is about 1e-16 Pa in rev-vdW-DF2, 1e-21 Pa in r²SCAN+rVV10, 1e-17 Pa in optB88-vdW and 1e-4 Pa in RPBE. Near or below the simulated amounts of O*, DFT's layers rebuild the face or react, so their saturation is unsure, and a real face may go on reacting.", "rev-vdW-DF2": 398.0, "r²SCAN+rVV10": 423.0, "optB88-vdW": 448.0, "RPBE": 398.0}, {"member": "Rh(CH2CHCH2)(CO)2", "note": "Perhaps lower in rev-vdW-DF2, r²SCAN+rVV10, optB88-vdW and RPBE. The model keeps such atoms on top, for another dose to remove, so a real film may be less pure, or that solid. In the model all sites are alike, and each fragment and top has the best place that was found, so on this face every site can act as the step's edge, and the terraces have no paths of their own. As the precursor lands, a ligand already lets go of much of its hold on the metal, so its binding includes that, and its first barriers aren't those of the whole molecule. Whether a search finds such a form is partly chance, and can make similar precursors' binding differ by over 2 eV. The precursor's carbon has no sink in the model's main runs, so any that stays shuts the face, and limits the growth by assumption. A lack of deposition by the precursor alone, or a window's upper end, is therefore no sign that it's stable. Only bare C atoms and chains become graphite, so any other fragments can jam the face, and delay that by over 100 K. RhO2 leaves as fast as its vapour pressure in the model allows at 350 to 425 °C in RPBE. That rate is an upper bound, and the pressure can be several powers of ten off, so any etching, onset or end of growth there is unsure. Such swings need the model's uniform layer, and may not be real. Near or below the simulated amounts of O*, DFT's layers rebuild the face or react, so their saturation is unsure, and a real face may go on reacting.", "rev-vdW-DF2": 323.0, "r²SCAN+rVV10": 323.0, "optB88-vdW": 323.0, "RPBE": 323.0}, {"member": "Rh(CH2CHCH2)3", "note": "Perhaps lower in rev-vdW-DF2, r²SCAN+rVV10 and optB88-vdW. The cycles already deposit from 423 K in RPBE (solid C), and only the favouring of that solid keeps this from counting. How much of it would form wasn't calculated. The model keeps such atoms on top, for another dose to remove, so a real film may be less pure, or that solid. In the model all sites are alike, and each fragment and top has the best place that was found, so on this face every site can act as the step's edge, and the terraces have no paths of their own. As the precursor lands, a ligand already lets go of much of its hold on the metal, so its binding includes that, and its first barriers aren't those of the whole molecule. Whether a search finds such a form is partly chance, and can make similar precursors' binding differ by over 2 eV. The precursor's carbon has no sink in the model's main runs, so any that stays shuts the face, and limits the growth by assumption. A lack of deposition by the precursor alone, or a window's upper end, is therefore no sign that it's stable. Only bare C atoms and chains become graphite, so any other fragments can jam the face, and delay that by over 100 K. RhO2 leaves as fast as its vapour pressure in the model allows at 350 to 425 °C in RPBE. That rate is an upper bound, and the pressure can be several powers of ten off, so any etching, onset or end of growth there is unsure. Such swings need the model's uniform layer, and may not be real. Up to 400 °C the film is etched as RhO2 in only some functionals (400 °C in RPBE), so that may be their error. At 400 °C that gas's vapour pressure is about 1e-16 Pa in rev-vdW-DF2, 1e-21 Pa in r²SCAN+rVV10, 1e-17 Pa in optB88-vdW and 1e-4 Pa in RPBE. Near or below the simulated amounts of O*, DFT's layers rebuild the face or react, so their saturation is unsure, and a real face may go on reacting.", "rev-vdW-DF2": 323.0, "r²SCAN+rVV10": 323.0, "optB88-vdW": 323.0, "RPBE": 448.0}, {"member": "Rh(CH2CHCHCH2)Cp", "note": "Perhaps lower in RPBE. With shared crowding, 448 K. The model keeps such atoms on top, for another dose to remove, so a real film may be less pure, or that solid. In the model all sites are alike, and each fragment and top has the best place that was found, so on this face every site can act as the step's edge, and the terraces have no paths of their own. As the precursor lands, a ligand already lets go of much of its hold on the metal, so its binding includes that, and its first barriers aren't those of the whole molecule. Whether a search finds such a form is partly chance, and can make similar precursors' binding differ by over 2 eV. The precursor's carbon has no sink in the model's main runs, so any that stays shuts the face, and limits the growth by assumption. A lack of deposition by the precursor alone, or a window's upper end, is therefore no sign that it's stable. Only bare C atoms and chains become graphite, so any other fragments can jam the face, and delay that by over 100 K. RhO2 leaves as fast as its vapour pressure in the model allows at 350 to 425 °C in RPBE. That rate is an upper bound, and the pressure can be several powers of ten off, so any etching, onset or end of growth there is unsure. Such swings need the model's uniform layer, and may not be real. Near or below the simulated amounts of O*, DFT's layers rebuild the face or react, so their saturation is unsure, and a real face may go on reacting.", "rev-vdW-DF2": 423.0, "r²SCAN+rVV10": 423.0, "optB88-vdW": 448.0, "RPBE": 323.0}, {"member": "Rh(EtCp)(chd)", "note": "With shared crowding, 523 K. The cycles already deposit from 323 K in RPBE (solid C), and only the favouring of that solid keeps this from counting. How much of it would form wasn't calculated. The model keeps such atoms on top, for another dose to remove, so a real film may be less pure, or that solid. That run has only the shared steps, and may crowd the precursor's own O, N or Si differently, so either result may be false. In the model all sites are alike, and each fragment and top has the best place that was found, so on this face every site can act as the step's edge, and the terraces have no paths of their own. As the precursor lands, a ligand already lets go of much of its hold on the metal, so its binding includes that, and its first barriers aren't those of the whole molecule. Whether a search finds such a form is partly chance, and can make similar precursors' binding differ by over 2 eV. The precursor's carbon has no sink in the model's main runs, so any that stays shuts the face, and limits the growth by assumption. A lack of deposition by the precursor alone, or a window's upper end, is therefore no sign that it's stable. Only bare C atoms and chains become graphite, so any other fragments can jam the face, and delay that by over 100 K. RhO2 leaves as fast as its vapour pressure in the model allows at 350 to 425 °C in RPBE. That rate is an upper bound, and the pressure can be several powers of ten off, so any etching, onset or end of growth there is unsure. Such swings need the model's uniform layer, and may not be real. Up to 400 °C the film is etched as RhO2 in only some functionals (400 °C in RPBE), so that may be their error. At 400 °C that gas's vapour pressure is about 1e-16 Pa in rev-vdW-DF2, 1e-21 Pa in r²SCAN+rVV10, 1e-17 Pa in optB88-vdW and 1e-4 Pa in RPBE. Near or below the simulated amounts of O*, DFT's layers rebuild the face or react, so their saturation is unsure, and a real face may go on reacting.", "rev-vdW-DF2": 423.0, "r²SCAN+rVV10": 448.0, "optB88-vdW": 448.0, "RPBE": 373.0}, {"member": "Rh(EtCp)(cod)", "note": "None up to 923 K in RPBE. With shared crowding, 573 K. The model keeps such atoms on top, for another dose to remove, so a real film may be less pure, or that solid. In the model all sites are alike, and each fragment and top has the best place that was found, so on this face every site can act as the step's edge, and the terraces have no paths of their own. As the precursor lands, a ligand already lets go of much of its hold on the metal, so its binding includes that, and its first barriers aren't those of the whole molecule. Whether a search finds such a form is partly chance, and can make similar precursors' binding differ by over 2 eV. The precursor's carbon has no sink in the model's main runs, so any that stays shuts the face, and limits the growth by assumption. A lack of deposition by the precursor alone, or a window's upper end, is therefore no sign that it's stable. Only bare C atoms and chains become graphite, so any other fragments can jam the face, and delay that by over 100 K. RhO2 leaves as fast as its vapour pressure in the model allows at 350 to 425 °C in RPBE. That rate is an upper bound, and the pressure can be several powers of ten off, so any etching, onset or end of growth there is unsure. At 50 °C in RPBE the cycles don't settle, but swing, and their mean is given. Such swings need the model's uniform layer, and may not be real. Near or below the simulated amounts of O*, DFT's layers rebuild the face or react, so their saturation is unsure, and a real face may go on reacting.", "rev-vdW-DF2": 448.0, "r²SCAN+rVV10": 473.0, "optB88-vdW": 473.0}, {"member": "Rh(MeCp)(chd)", "note": "None up to 923 K in RPBE. With shared crowding, 498 K. The cycles already deposit from 323 K in rev-vdW-DF2 (solid C), 373 K in r²SCAN+rVV10 (solid C) and 323 K in optB88-vdW (solid C), and only the favouring of that solid keeps this from counting. How much of it would form wasn't calculated. At 250 °C rev-vdW-DF2 favours solid C after Rh(MeCp)(chd), by 0.93 eV an atom; and RhO2 after O2, by 0.48 eV an atom. The model keeps such atoms on top, for another dose to remove, so a real film may be less pure, or that solid. At 125 °C in rev-vdW-DF2; 475 °C in optB88-vdW the deposit rises in step with the precursor's dose, though the precursor alone deposits almost nothing. That run has only the shared steps, and may crowd the precursor's own O, N or Si differently, so either result may be false. In the model all sites are alike, and each fragment and top has the best place that was found, so on this face every site can act as the step's edge, and the terraces have no paths of their own. As the precursor lands, a ligand already lets go of much of its hold on the metal, so its binding includes that, and its first barriers aren't those of the whole molecule. Whether a search finds such a form is partly chance, and can make similar precursors' binding differ by over 2 eV. The precursor's carbon has no sink in the model's main runs, so any that stays shuts the face, and limits the growth by assumption. A lack of deposition by the precursor alone, or a window's upper end, is therefore no sign that it's stable. In the other limit, if its carbon can also become graphite with no barrier, which may be too easy, the precursor alone first goes on depositing at 100 °C in rev-vdW-DF2. Only bare C atoms and chains become graphite, so any other fragments can jam the face, and delay that by over 100 K. RhO2 leaves as fast as its vapour pressure in the model allows at 350 to 425 °C in RPBE. That rate is an upper bound, and the pressure can be several powers of ten off, so any etching, onset or end of growth there is unsure. Growth counts as self-limited at 500 to 550 °C in optB88-vdW, though it's unlimited at a lower temperature. Only thresholds tell the two apart, so it may still rise in step with the dose. At 50 °C in RPBE the cycles don't settle, but swing, and their mean is given. Such swings need the model's uniform layer, and may not be real. Near or below the simulated amounts of O*, DFT's layers rebuild the face or react, so their saturation is unsure, and a real face may go on reacting.", "rev-vdW-DF2": 373.0, "r²SCAN+rVV10": 398.0, "optB88-vdW": 398.0}, {"member": "Rh(acac)(CO)2", "note": "With shared crowding, 373 K. The cycles already deposit from 323 K in r²SCAN+rVV10 (solid C) and 373 K in RPBE (solid C), and only the favouring of that solid keeps this from counting. How much of it would form wasn't calculated. At 250 °C rev-vdW-DF2 favours solid C after Rh(acac)(CO)2, by 1.11 eV an atom; and RhO2 after O2, by 0.48 eV an atom. The model keeps such atoms on top, for another dose to remove, so a real film may be less pure, or that solid. In the model all sites are alike, and each fragment and top has the best place that was found, so on this face every site can act as the step's edge, and the terraces have no paths of their own. As the precursor lands, a ligand already lets go of much of its hold on the metal, so its binding includes that, and its first barriers aren't those of the whole molecule. Whether a search finds such a form is partly chance, and can make similar precursors' binding differ by over 2 eV. The precursor's carbon has no sink in the model's main runs, so any that stays shuts the face, and limits the growth by assumption. A lack of deposition by the precursor alone, or a window's upper end, is therefore no sign that it's stable. In the other limit, if its carbon can also become graphite with no barrier, which may be too easy, the precursor alone first goes on depositing at 125 °C in rev-vdW-DF2. Only bare C atoms and chains become graphite, so any other fragments can jam the face, and delay that by over 100 K. RhO2 leaves as fast as its vapour pressure in the model allows at 350 to 425 °C in RPBE. That rate is an upper bound, and the pressure can be several powers of ten off, so any etching, onset or end of growth there is unsure. At 125 °C in r²SCAN+rVV10; 50 °C in RPBE the cycles don't settle, but swing, and their mean is given. Such swings need the model's uniform layer, and may not be real. Near or below the simulated amounts of C* and O*, DFT's layers rebuild the face or react, so their saturation is unsure, and a real face may go on reacting.", "rev-vdW-DF2": 348.0, "r²SCAN+rVV10": 373.0, "optB88-vdW": 348.0, "RPBE": 398.0}, {"member": "Rh(acac)(cod)", "note": "None up to 923 K in RPBE. With shared crowding, 448 K. The model keeps such atoms on top, for another dose to remove, so a real film may be less pure, or that solid. In the model all sites are alike, and each fragment and top has the best place that was found, so on this face every site can act as the step's edge, and the terraces have no paths of their own. As the precursor lands, a ligand already lets go of much of its hold on the metal, so its binding includes that, and its first barriers aren't those of the whole molecule. Whether a search finds such a form is partly chance, and can make similar precursors' binding differ by over 2 eV. The precursor's carbon has no sink in the model's main runs, so any that stays shuts the face, and limits the growth by assumption. A lack of deposition by the precursor alone, or a window's upper end, is therefore no sign that it's stable. Only bare C atoms and chains become graphite, so any other fragments can jam the face, and delay that by over 100 K. RhO2 leaves as fast as its vapour pressure in the model allows at 350 to 425 °C in RPBE. That rate is an upper bound, and the pressure can be several powers of ten off, so any etching, onset or end of growth there is unsure. At 50 °C in RPBE the cycles don't settle, but swing, and their mean is given. Such swings need the model's uniform layer, and may not be real. Near or below the simulated amounts of O*, DFT's layers rebuild the face or react, so their saturation is unsure, and a real face may go on reacting.", "rev-vdW-DF2": 423.0, "r²SCAN+rVV10": 448.0, "optB88-vdW": 423.0}, {"member": "Rh(acac)3", "note": "None up to 923 K in RPBE. With shared crowding, 423 K. At 250 °C rev-vdW-DF2 favours solid C after Rh(acac)3, by 0.67 eV an atom; and RhO2 after O2, by 0.48 eV an atom. The model keeps such atoms on top, for another dose to remove, so a real film may be less pure, or that solid. In the model all sites are alike, and each fragment and top has the best place that was found, so on this face every site can act as the step's edge, and the terraces have no paths of their own. The precursor's carbon has no sink in the model's main runs, so any that stays shuts the face, and limits the growth by assumption. A lack of deposition by the precursor alone, or a window's upper end, is therefore no sign that it's stable. Only bare C atoms and chains become graphite, so any other fragments can jam the face, and delay that by over 100 K. RhO2 leaves as fast as its vapour pressure in the model allows at 350 to 425 °C in RPBE. That rate is an upper bound, and the pressure can be several powers of ten off, so any etching, onset or end of growth there is unsure. At 100 °C in optB88-vdW; 50 °C in RPBE the cycles don't settle, but swing, and their mean is given. Such swings need the model's uniform layer, and may not be real. Near or below the simulated amounts of C* and O*, DFT's layers rebuild the face or react, so their saturation is unsure, and a real face may go on reacting.", "rev-vdW-DF2": 373.0, "r²SCAN+rVV10": 448.0, "optB88-vdW": 348.0}, {"member": "Rh(cod)Cp", "note": "None up to 923 K in RPBE. With shared crowding, 473 K. The model keeps such atoms on top, for another dose to remove, so a real film may be less pure, or that solid. In the model all sites are alike, and each fragment and top has the best place that was found, so on this face every site can act as the step's edge, and the terraces have no paths of their own. As the precursor lands, a ligand already lets go of much of its hold on the metal, so its binding includes that, and its first barriers aren't those of the whole molecule. Whether a search finds such a form is partly chance, and can make similar precursors' binding differ by over 2 eV. The precursor's carbon has no sink in the model's main runs, so any that stays shuts the face, and limits the growth by assumption. A lack of deposition by the precursor alone, or a window's upper end, is therefore no sign that it's stable. Only bare C atoms and chains become graphite, so any other fragments can jam the face, and delay that by over 100 K. RhO2 leaves as fast as its vapour pressure in the model allows at 350 to 425 °C in RPBE. That rate is an upper bound, and the pressure can be several powers of ten off, so any etching, onset or end of growth there is unsure. Such swings need the model's uniform layer, and may not be real. Near or below the simulated amounts of O*, DFT's layers rebuild the face or react, so their saturation is unsure, and a real face may go on reacting.", "rev-vdW-DF2": 448.0, "r²SCAN+rVV10": 448.0, "optB88-vdW": 473.0}, {"member": "Rh(hfac)(CO)2", "note": "Perhaps lower in optB88-vdW. With shared crowding, 523 K. The model keeps such atoms on top, for another dose to remove, so a real film may be less pure, or that solid. In the model all sites are alike, and each fragment and top has the best place that was found, so on this face every site can act as the step's edge, and the terraces have no paths of their own. As the precursor lands, a ligand already lets go of much of its hold on the metal, so its binding includes that, and its first barriers aren't those of the whole molecule. Whether a search finds such a form is partly chance, and can make similar precursors' binding differ by over 2 eV. The precursor's carbon has no sink in the model's main runs, so any that stays shuts the face, and limits the growth by assumption. A lack of deposition by the precursor alone, or a window's upper end, is therefore no sign that it's stable. In the other limit, if its carbon can also become graphite with no barrier, which may be too easy, the precursor alone still stops up to 650 °C in rev-vdW-DF2. Other residues, or fragments that don't reach bare C, can still shut the face, so that is no sign of stability either. RhO2 leaves as fast as its vapour pressure in the model allows at 350 to 425 °C in RPBE. That rate is an upper bound, and the pressure can be several powers of ten off, so any etching, onset or end of growth there is unsure. At 50 °C in RPBE the cycles don't settle, but swing, and their mean is given. Such swings need the model's uniform layer, and may not be real. Near or below the simulated amounts of O*, DFT's layers rebuild the face or react, so their saturation is unsure, and a real face may go on reacting.", "rev-vdW-DF2": 423.0, "r²SCAN+rVV10": 373.0, "optB88-vdW": 323.0, "RPBE": 548.0}, {"member": "RhCp(CO)2", "note": "With shared crowding, 323 K. The model keeps such atoms on top, for another dose to remove, so a real film may be less pure, or that solid. In the model all sites are alike, and each fragment and top has the best place that was found, so on this face every site can act as the step's edge, and the terraces have no paths of their own. As the precursor lands, a ligand already lets go of much of its hold on the metal, so its binding includes that, and its first barriers aren't those of the whole molecule. Whether a search finds such a form is partly chance, and can make similar precursors' binding differ by over 2 eV. The precursor's carbon has no sink in the model's main runs, so any that stays shuts the face, and limits the growth by assumption. A lack of deposition by the precursor alone, or a window's upper end, is therefore no sign that it's stable. In the other limit, if its carbon can also become graphite with no barrier, which may be too easy, the precursor alone first goes on depositing at 350 °C in rev-vdW-DF2. Only bare C atoms and chains become graphite, so any other fragments can jam the face, and delay that by over 100 K. RhO2 leaves as fast as its vapour pressure in the model allows at 350 to 425 °C in RPBE. That rate is an upper bound, and the pressure can be several powers of ten off, so any etching, onset or end of growth there is unsure. At 50 °C in RPBE the cycles don't settle, but swing, and their mean is given. Such swings need the model's uniform layer, and may not be real. Near or below the simulated amounts of O*, DFT's layers rebuild the face or react, so their saturation is unsure, and a real face may go on reacting.", "rev-vdW-DF2": 423.0, "r²SCAN+rVV10": 423.0, "optB88-vdW": 448.0, "RPBE": 398.0}, {"member": "[RhCl(CO)2]2", "note": "Perhaps lower in rev-vdW-DF2, r²SCAN+rVV10, optB88-vdW and RPBE. In the model all sites are alike, and each fragment and top has the best place that was found, so on this face every site can act as the step's edge, and the terraces have no paths of their own. The precursor's carbon has no sink in the model's main runs, so any that stays shuts the face, and limits the growth by assumption. A lack of deposition by the precursor alone, or a window's upper end, is therefore no sign that it's stable. Only bare C atoms and chains become graphite, so any other fragments can jam the face, and delay that by over 100 K. RhCl3 (which is assumed to be as volatile as RhI3) or RhO2 leaves as fast as its vapour pressure in the model allows at 475 to 575 °C in rev-vdW-DF2; 550 to 650 °C in r²SCAN+rVV10; 525 to 650 °C in optB88-vdW; 75 and 350 to 425 °C in RPBE. That rate is an upper bound, and the pressure can be several powers of ten off, so any etching, onset or end of growth there is unsure.", "rev-vdW-DF2": 323.0, "r²SCAN+rVV10": 323.0, "optB88-vdW": 323.0, "RPBE": 323.0}, {"member": "[RhCl(PF3)2]2", "note": "Perhaps lower in rev-vdW-DF2, r²SCAN+rVV10, optB88-vdW and RPBE. The model keeps such atoms on top, for another dose to remove, so a real film may be less pure, or that solid. In the model all sites are alike, and each fragment and top has the best place that was found, so on this face every site can act as the step's edge, and the terraces have no paths of their own. RhCl3 (which is assumed to be as volatile as RhI3) or RhO2 leaves as fast as its vapour pressure in the model allows at 550 to 625 °C in r²SCAN+rVV10; 525 to 550 °C in optB88-vdW; 75 and 350 to 425 °C in RPBE. That rate is an upper bound, and the pressure can be several powers of ten off, so any etching, onset or end of growth there is unsure. At 100 °C in r²SCAN+rVV10; 50 °C in optB88-vdW the face grows under a layer of RhCl3*, whose volatility is assumed and whose size is rough, so that growth may be false. Near or below the simulated amounts of O*, DFT's layers rebuild the face or react, so their saturation is unsure, and a real face may go on reacting.", "rev-vdW-DF2": 323.0, "r²SCAN+rVV10": 323.0, "optB88-vdW": 323.0, "RPBE": 323.0}], "agreement": {"margin": 25.0, "all methods but RPBE": {"on_each_member's_sign": {"agree": 16, "disagree": 0}, "on_each_pair's_order": {"agree": 49, "disagree": 3, "too_close_to_tell": 68}}, "all methods": {"on_each_member's_sign": {"agree": 16, "disagree": 0}, "on_each_pair's_order": {"agree": 38, "disagree": 13, "too_close_to_tell": 69}}, "r²SCAN+rVV10 against rev-vdW-DF2": {"on_each_member's_sign": {"agree": 16, "disagree": 0}, "on_each_pair's_order": {"agree": 59, "disagree": 1, "too_close_to_tell": 60}, "mean_difference": 10.9, "mean_absolute_difference_as_percent_of_the_mean_size": 4.5, "mean_absolute_difference_in_changes_between_members_as_percent_of_their_mean_size": 46.8}, "optB88-vdW against rev-vdW-DF2": {"on_each_member's_sign": {"agree": 16, "disagree": 0}, "on_each_pair's_order": {"agree": 57, "disagree": 1, "too_close_to_tell": 62}, "mean_difference": 4.69, "mean_absolute_difference_as_percent_of_the_mean_size": 5.3, "mean_absolute_difference_in_changes_between_members_as_percent_of_their_mean_size": 57.4}, "RPBE against rev-vdW-DF2": {"on_each_member's_sign": {"agree": 10, "disagree": 0}, "on_each_pair's_order": {"agree": 14, "disagree": 5, "too_close_to_tell": 26}, "mean_difference": 12.5, "mean_absolute_difference_as_percent_of_the_mean_size": 12.7, "mean_absolute_difference_in_changes_between_members_as_percent_of_their_mean_size": 148.0}}}, {"quantity": "the lowest temperature at which the precursor by itself goes on depositing its metal, or a carbide, nitride, oxide or phosphide of it, in K", "methods_and_checks": ["Our own mean-field simulations of thermal ALD on one face of the film, every 25 °C from 50 to 650 °C, with rate constants from plane-wave DFT: rev-vdW-DF2's structures and vibrations, and each functional's single points. Doses are 10 Pa of the precursor for 2 s and 100 Pa of each co-reactant for 10 s. optB88-vdW is close kin to rev-vdW-DF2, and RPBE has no dispersion, which can give a molecule a false barrier to landing. The model has only the film's own surface and buries free carbon only where a quantity says so, so it can miss the decomposition that ends a real window. It assumes that by-products never return, so that an uphill cycle can run, that a dose of Si or B limits itself, and that just one layer of a compound film can react in a cycle, and mixes freely. It also assumes that H and a co-reactant's own species don't crowd the precursor's, though in DFT's layers they do. Many windows rest on that, so a note gives rev-vdW-DF2's value with shared crowding where it differs. Each cycle has its own list of steps, whose choice can change a carbon-bearing precursor's growth hundreds of times, and decide whether there is any. A full layer can jam, since a step's products need their whole size in it, which can give a false lack of growth. Growth counts as the film's where it's near its composition, the precursor doesn't go on depositing with its residues, and no one foreign solid stays favoured, with over one atom a nm² of its foreign elements on the face, through all the doses (in unlimited growth, the precursor's) of the last cycle, or of most of the last ones where they swing. One usually is after some dose, so a real film may be impure. Growth doesn't count as self-limited where a longer dose of the precursor, or of a co-reactant with Al or Zn, was found to raise the deposit steeply, to several layers. All four functionals put every checked deposition from a halide, a carbonyl or RuO4 too far uphill, by about half of its enthalpy's mean size, so a lack of growth, or etching, may be false even where they agree. This model missed our pass mark against published processes (70% of each outcome right, and temperatures within 50 K, better than guessing their median and 75% in order). So did an earlier version, whose cases guided its changes. It ran at its own doses, on flat faces, and is fitted to no case, but wasn't built blind to any. Growth counted, self-limited or not, at any temperature that the paper tried, unless one foreign solid stayed favoured. The figures are rev-vdW-DF2's. Its new cases are too few for a pass. Of 6 processes that grew the metal, it grew it in 3, but all of those are just old cases with one more dose. In 6 that grew an oxide or a nitride, it grew no metal, but nothing else either. For 7 precursors, its temperatures of decomposition were a mean 219 K from the published ones (42% of the absolute temperature; +162 K with its sign), or 120 K (23%; +40 K) if their carbon can become graphite, against 85 K for guessing their median. Many of the published ones are only upper bounds, and one is disputed. On the old cases, which are no test of the changes, it grew the metal in 19 of the 24 that did (RPBE in 4, and rev-vdW-DF2 in 2 if every adsorbate crowds every other), and wrongly in 3 of the 11 that didn't. It was off by 78 K (16%; +58 K) in 18 lowest reported temperatures of growth, against 47 K for guessing, and by 267 K (50%; +255 K) in 8 of decomposition, or 126 K (24%; +37 K) with graphite, against 86 K. Temperatures outside 50 to 650 °C count as those ends, and without graphite 9 of the 15 precursors didn't decompose below 650 °C. Most of the processes that grew the metal burn the ligands of Ru, Rh or Ir, and none confirms the model's growth from a chloride, or of a silicide or an aluminide. The model also missed our pass mark on published processes for Co, Cu, Ni, Pt, W and four nitrides, with no silicide or aluminide among them. They were listed beforehand, but the model was then changed after runs on closely related cycles, and a few weren't calculated. In rev-vdW-DF2 it grew the metal in 13 of 15 that did (7 if every adsorbate crowds every other, and 4 in RPBE), though two of those were only a Cu precursor's own decomposition. The count stayed at 13 until more of nitrogen's steps were added, which made it 14, but that came after these results had been seen, so the gain is no test. It grew the metal in just 2 of 12 more that had been set aside as poorer tests. It grew a conducting nitride in 2 of 10 that did, and only from 450 °C. Of 28 that gave an oxide, another nitride or nothing, it wrongly grew the conductor in 11 (4 with that crowding), and nothing in 14. With O₂ or O₃ as the only co-reactant, all 12 processes of Co, Cu, Ni and W really gave oxides, but it gave the metal in 7. It was off by a mean 122 K (23% of the absolute temperature; +89 K with its sign) in 11 lowest reported temperatures of growth, most of all on the nitrides, against 79 K for guessing their median. In 11 temperatures of decomposition, many only bounds and none on Cu or Ni, it was off by 264 K (51%; +264 K), or 135 K (26%; +84 K) with graphite, against 66 K. Those figures count as 650 °C the 2 that didn't grow below that, and the 7 that didn't decompose (1 with graphite)."], "members": [{"member": "Rh(C2H4)2(acac)", "note": "No temperature can be given in rev-vdW-DF2, r²SCAN+rVV10, optB88-vdW and RPBE. In the model all sites are alike, and each fragment and top has the best place that was found, so on this face every site can act as the step's edge, and the terraces have no paths of their own. The precursor's carbon has no sink in the model's main runs, so any that stays shuts the face, and limits the growth by assumption. A lack of deposition by the precursor alone, or a window's upper end, is therefore no sign that it's stable. Only bare C atoms and chains become graphite, so any other fragments can jam the face, and delay that by over 100 K. Near or below the simulated amounts of C* and O*, DFT's layers rebuild the face or react, so their saturation is unsure, and a real face may go on reacting."}, {"member": "Rh(C2H4)2Cp", "note": "No temperature can be given in rev-vdW-DF2, r²SCAN+rVV10, optB88-vdW and RPBE. In the model all sites are alike, and each fragment and top has the best place that was found, so on this face every site can act as the step's edge, and the terraces have no paths of their own. As the precursor lands, a ligand already lets go of much of its hold on the metal, so its binding includes that, and its first barriers aren't those of the whole molecule. Whether a search finds such a form is partly chance, and can make similar precursors' binding differ by over 2 eV. The precursor's carbon has no sink in the model's main runs, so any that stays shuts the face, and limits the growth by assumption. A lack of deposition by the precursor alone, or a window's upper end, is therefore no sign that it's stable. Only bare C atoms and chains become graphite, so any other fragments can jam the face, and delay that by over 100 K."}, {"member": "Rh(CH2CHCH2)(CO)2", "note": "With shared crowding, 523 K. In the model all sites are alike, and each fragment and top has the best place that was found, so on this face every site can act as the step's edge, and the terraces have no paths of their own. As the precursor lands, a ligand already lets go of much of its hold on the metal, so its binding includes that, and its first barriers aren't those of the whole molecule. Whether a search finds such a form is partly chance, and can make similar precursors' binding differ by over 2 eV. The precursor's carbon has no sink in the model's main runs, so any that stays shuts the face, and limits the growth by assumption. A lack of deposition by the precursor alone, or a window's upper end, is therefore no sign that it's stable. Only bare C atoms and chains become graphite, so any other fragments can jam the face, and delay that by over 100 K. Near or below the simulated amounts of O*, DFT's layers rebuild the face or react, so their saturation is unsure, and a real face may go on reacting.", "rev-vdW-DF2": 723.0, "r²SCAN+rVV10": 748.0, "optB88-vdW": 548.0, "RPBE": 723.0}, {"member": "Rh(CH2CHCH2)3", "note": "No temperature can be given in rev-vdW-DF2, r²SCAN+rVV10, optB88-vdW and RPBE. With shared crowding, 873 K. In the model all sites are alike, and each fragment and top has the best place that was found, so on this face every site can act as the step's edge, and the terraces have no paths of their own. As the precursor lands, a ligand already lets go of much of its hold on the metal, so its binding includes that, and its first barriers aren't those of the whole molecule. Whether a search finds such a form is partly chance, and can make similar precursors' binding differ by over 2 eV. The precursor's carbon has no sink in the model's main runs, so any that stays shuts the face, and limits the growth by assumption. A lack of deposition by the precursor alone, or a window's upper end, is therefore no sign that it's stable. Only bare C atoms and chains become graphite, so any other fragments can jam the face, and delay that by over 100 K."}, {"member": "Rh(CH2CHCHCH2)Cp", "note": "No temperature can be given in rev-vdW-DF2, r²SCAN+rVV10, optB88-vdW and RPBE. In the model all sites are alike, and each fragment and top has the best place that was found, so on this face every site can act as the step's edge, and the terraces have no paths of their own. As the precursor lands, a ligand already lets go of much of its hold on the metal, so its binding includes that, and its first barriers aren't those of the whole molecule. Whether a search finds such a form is partly chance, and can make similar precursors' binding differ by over 2 eV. The precursor's carbon has no sink in the model's main runs, so any that stays shuts the face, and limits the growth by assumption. A lack of deposition by the precursor alone, or a window's upper end, is therefore no sign that it's stable. Only bare C atoms and chains become graphite, so any other fragments can jam the face, and delay that by over 100 K."}, {"member": "Rh(EtCp)(chd)", "note": "No temperature can be given in rev-vdW-DF2, r²SCAN+rVV10 and optB88-vdW. Perhaps lower in RPBE. That run has only the shared steps, and may crowd the precursor's own O, N or Si differently, so either result may be false. In the model all sites are alike, and each fragment and top has the best place that was found, so on this face every site can act as the step's edge, and the terraces have no paths of their own. As the precursor lands, a ligand already lets go of much of its hold on the metal, so its binding includes that, and its first barriers aren't those of the whole molecule. Whether a search finds such a form is partly chance, and can make similar precursors' binding differ by over 2 eV. The precursor's carbon has no sink in the model's main runs, so any that stays shuts the face, and limits the growth by assumption. A lack of deposition by the precursor alone, or a window's upper end, is therefore no sign that it's stable. Only bare C atoms and chains become graphite, so any other fragments can jam the face, and delay that by over 100 K.", "RPBE": 323.0}, {"member": "Rh(EtCp)(cod)", "note": "No temperature can be given in rev-vdW-DF2, r²SCAN+rVV10, optB88-vdW and RPBE. In the model all sites are alike, and each fragment and top has the best place that was found, so on this face every site can act as the step's edge, and the terraces have no paths of their own. As the precursor lands, a ligand already lets go of much of its hold on the metal, so its binding includes that, and its first barriers aren't those of the whole molecule. Whether a search finds such a form is partly chance, and can make similar precursors' binding differ by over 2 eV. The precursor's carbon has no sink in the model's main runs, so any that stays shuts the face, and limits the growth by assumption. A lack of deposition by the precursor alone, or a window's upper end, is therefore no sign that it's stable. Only bare C atoms and chains become graphite, so any other fragments can jam the face, and delay that by over 100 K."}, {"member": "Rh(MeCp)(chd)", "note": "No temperature can be given in r²SCAN+rVV10 and RPBE. Perhaps lower in optB88-vdW. With shared crowding, 323 K. At 125 °C in rev-vdW-DF2; 475 °C in optB88-vdW the deposit rises in step with the precursor's dose, though the precursor alone deposits almost nothing. That run has only the shared steps, and may crowd the precursor's own O, N or Si differently, so either result may be false. In the model all sites are alike, and each fragment and top has the best place that was found, so on this face every site can act as the step's edge, and the terraces have no paths of their own. As the precursor lands, a ligand already lets go of much of its hold on the metal, so its binding includes that, and its first barriers aren't those of the whole molecule. Whether a search finds such a form is partly chance, and can make similar precursors' binding differ by over 2 eV. The precursor's carbon has no sink in the model's main runs, so any that stays shuts the face, and limits the growth by assumption. A lack of deposition by the precursor alone, or a window's upper end, is therefore no sign that it's stable. In the other limit, if its carbon can also become graphite with no barrier, which may be too easy, the precursor alone first goes on depositing at 100 °C in rev-vdW-DF2. Only bare C atoms and chains become graphite, so any other fragments can jam the face, and delay that by over 100 K.", "rev-vdW-DF2": 448.0, "optB88-vdW": 323.0}, {"member": "Rh(acac)(CO)2", "note": "No temperature can be given in rev-vdW-DF2, r²SCAN+rVV10, optB88-vdW and RPBE. In the model all sites are alike, and each fragment and top has the best place that was found, so on this face every site can act as the step's edge, and the terraces have no paths of their own. As the precursor lands, a ligand already lets go of much of its hold on the metal, so its binding includes that, and its first barriers aren't those of the whole molecule. Whether a search finds such a form is partly chance, and can make similar precursors' binding differ by over 2 eV. The precursor's carbon has no sink in the model's main runs, so any that stays shuts the face, and limits the growth by assumption. A lack of deposition by the precursor alone, or a window's upper end, is therefore no sign that it's stable. In the other limit, if its carbon can also become graphite with no barrier, which may be too easy, the precursor alone first goes on depositing at 125 °C in rev-vdW-DF2. Only bare C atoms and chains become graphite, so any other fragments can jam the face, and delay that by over 100 K. Near or below the simulated amounts of C* and O*, DFT's layers rebuild the face or react, so their saturation is unsure, and a real face may go on reacting."}, {"member": "Rh(acac)(cod)", "note": "No temperature can be given in rev-vdW-DF2, r²SCAN+rVV10, optB88-vdW and RPBE. In the model all sites are alike, and each fragment and top has the best place that was found, so on this face every site can act as the step's edge, and the terraces have no paths of their own. As the precursor lands, a ligand already lets go of much of its hold on the metal, so its binding includes that, and its first barriers aren't those of the whole molecule. Whether a search finds such a form is partly chance, and can make similar precursors' binding differ by over 2 eV. The precursor's carbon has no sink in the model's main runs, so any that stays shuts the face, and limits the growth by assumption. A lack of deposition by the precursor alone, or a window's upper end, is therefore no sign that it's stable. Only bare C atoms and chains become graphite, so any other fragments can jam the face, and delay that by over 100 K. Near or below the simulated amounts of O*, DFT's layers rebuild the face or react, so their saturation is unsure, and a real face may go on reacting."}, {"member": "Rh(acac)3", "note": "No temperature can be given in rev-vdW-DF2, r²SCAN+rVV10, optB88-vdW and RPBE. In the model all sites are alike, and each fragment and top has the best place that was found, so on this face every site can act as the step's edge, and the terraces have no paths of their own. The precursor's carbon has no sink in the model's main runs, so any that stays shuts the face, and limits the growth by assumption. A lack of deposition by the precursor alone, or a window's upper end, is therefore no sign that it's stable. Only bare C atoms and chains become graphite, so any other fragments can jam the face, and delay that by over 100 K. Near or below the simulated amounts of C* and O*, DFT's layers rebuild the face or react, so their saturation is unsure, and a real face may go on reacting."}, {"member": "Rh(cod)Cp", "note": "No temperature can be given in rev-vdW-DF2, r²SCAN+rVV10, optB88-vdW and RPBE. In the model all sites are alike, and each fragment and top has the best place that was found, so on this face every site can act as the step's edge, and the terraces have no paths of their own. As the precursor lands, a ligand already lets go of much of its hold on the metal, so its binding includes that, and its first barriers aren't those of the whole molecule. Whether a search finds such a form is partly chance, and can make similar precursors' binding differ by over 2 eV. The precursor's carbon has no sink in the model's main runs, so any that stays shuts the face, and limits the growth by assumption. A lack of deposition by the precursor alone, or a window's upper end, is therefore no sign that it's stable. Only bare C atoms and chains become graphite, so any other fragments can jam the face, and delay that by over 100 K."}, {"member": "Rh(hfac)(CO)2", "note": "No temperature can be given in rev-vdW-DF2, r²SCAN+rVV10, optB88-vdW and RPBE. In the model all sites are alike, and each fragment and top has the best place that was found, so on this face every site can act as the step's edge, and the terraces have no paths of their own. As the precursor lands, a ligand already lets go of much of its hold on the metal, so its binding includes that, and its first barriers aren't those of the whole molecule. Whether a search finds such a form is partly chance, and can make similar precursors' binding differ by over 2 eV. The precursor's carbon has no sink in the model's main runs, so any that stays shuts the face, and limits the growth by assumption. A lack of deposition by the precursor alone, or a window's upper end, is therefore no sign that it's stable. In the other limit, if its carbon can also become graphite with no barrier, which may be too easy, the precursor alone still stops up to 650 °C in rev-vdW-DF2. Other residues, or fragments that don't reach bare C, can still shut the face, so that is no sign of stability either. Near or below the simulated amounts of O*, DFT's layers rebuild the face or react, so their saturation is unsure, and a real face may go on reacting."}, {"member": "RhCp(CO)2", "note": "No temperature can be given in rev-vdW-DF2, r²SCAN+rVV10, optB88-vdW and RPBE. With shared crowding, 698 K. In the model all sites are alike, and each fragment and top has the best place that was found, so on this face every site can act as the step's edge, and the terraces have no paths of their own. As the precursor lands, a ligand already lets go of much of its hold on the metal, so its binding includes that, and its first barriers aren't those of the whole molecule. Whether a search finds such a form is partly chance, and can make similar precursors' binding differ by over 2 eV. The precursor's carbon has no sink in the model's main runs, so any that stays shuts the face, and limits the growth by assumption. A lack of deposition by the precursor alone, or a window's upper end, is therefore no sign that it's stable. In the other limit, if its carbon can also become graphite with no barrier, which may be too easy, the precursor alone first goes on depositing at 350 °C in rev-vdW-DF2. Only bare C atoms and chains become graphite, so any other fragments can jam the face, and delay that by over 100 K. Near or below the simulated amounts of O*, DFT's layers rebuild the face or react, so their saturation is unsure, and a real face may go on reacting."}, {"member": "[RhCl(CO)2]2", "note": "In the model all sites are alike, and each fragment and top has the best place that was found, so on this face every site can act as the step's edge, and the terraces have no paths of their own. The precursor's carbon has no sink in the model's main runs, so any that stays shuts the face, and limits the growth by assumption. A lack of deposition by the precursor alone, or a window's upper end, is therefore no sign that it's stable. Only bare C atoms and chains become graphite, so any other fragments can jam the face, and delay that by over 100 K. RhCl3 (which is assumed to be as volatile as RhI3) leaves as fast as its vapour pressure in the model allows at 475 to 575 °C in rev-vdW-DF2; 550 to 650 °C in r²SCAN+rVV10; 525 to 650 °C in optB88-vdW. That rate is an upper bound, and the pressure can be several powers of ten off, so any etching, onset or end of growth there is unsure.", "rev-vdW-DF2": 448.0, "r²SCAN+rVV10": 498.0, "optB88-vdW": 473.0, "RPBE": 423.0}, {"member": "[RhCl(PF3)2]2", "note": "In the model all sites are alike, and each fragment and top has the best place that was found, so on this face every site can act as the step's edge, and the terraces have no paths of their own. RhCl3 (which is assumed to be as volatile as RhI3) leaves as fast as its vapour pressure in the model allows at 550 to 625 °C in r²SCAN+rVV10; 525 to 550 °C in optB88-vdW. That rate is an upper bound, and the pressure can be several powers of ten off, so any etching, onset or end of growth there is unsure.", "rev-vdW-DF2": 573.0, "r²SCAN+rVV10": 648.0, "optB88-vdW": 573.0, "RPBE": 523.0}], "agreement": {"margin": 25.0, "all methods but RPBE": {"on_each_member's_sign": {"agree": 4, "disagree": 0}, "on_each_pair's_order": {"agree": 4, "disagree": 0, "too_close_to_tell": 2}}, "all methods": {"on_each_member's_sign": {"agree": 4, "disagree": 0}, "on_each_pair's_order": {"agree": 4, "disagree": 0, "too_close_to_tell": 2}}, "optB88-vdW against rev-vdW-DF2": {"on_each_member's_sign": {"agree": 4, "disagree": 0}, "on_each_pair's_order": {"agree": 4, "disagree": 0, "too_close_to_tell": 2}, "mean_difference": -68.8, "mean_absolute_difference_as_percent_of_the_mean_size": 14.8, "mean_absolute_difference_in_changes_between_members_as_percent_of_their_mean_size": 76.3}, "r²SCAN+rVV10 against rev-vdW-DF2": {"on_each_member's_sign": {"agree": 3, "disagree": 0}, "on_each_pair's_order": {"agree": 3, "disagree": 0}, "mean_difference": 50.0, "mean_absolute_difference_as_percent_of_the_mean_size": 8.6, "mean_absolute_difference_in_changes_between_members_as_percent_of_their_mean_size": 18.2}, "RPBE against rev-vdW-DF2": {"on_each_member's_sign": {"agree": 3, "disagree": 0}, "on_each_pair's_order": {"agree": 3, "disagree": 0}, "mean_difference": -25.0, "mean_absolute_difference_as_percent_of_the_mean_size": 4.3, "mean_absolute_difference_in_changes_between_members_as_percent_of_their_mean_size": 18.2}}}, {"quantity": "the lowest temperature at which one dose of the precursor by itself leaves a C atom a nm² in broken ligands, in K", "methods_and_checks": ["Our own mean-field simulations of thermal ALD on one face of the film, every 25 °C from 50 to 650 °C, with rate constants from plane-wave DFT: rev-vdW-DF2's structures and vibrations, and each functional's single points. Doses are 10 Pa of the precursor for 2 s and 100 Pa of each co-reactant for 10 s. optB88-vdW is close kin to rev-vdW-DF2, and RPBE has no dispersion, which can give a molecule a false barrier to landing. The model has only the film's own surface and buries free carbon only where a quantity says so, so it can miss the decomposition that ends a real window. It assumes that by-products never return, so that an uphill cycle can run, that a dose of Si or B limits itself, and that just one layer of a compound film can react in a cycle, and mixes freely. It also assumes that H and a co-reactant's own species don't crowd the precursor's, though in DFT's layers they do. Many windows rest on that, so a note gives rev-vdW-DF2's value with shared crowding where it differs. Each cycle has its own list of steps, whose choice can change a carbon-bearing precursor's growth hundreds of times, and decide whether there is any. A full layer can jam, since a step's products need their whole size in it, which can give a false lack of growth. Growth counts as the film's where it's near its composition, the precursor doesn't go on depositing with its residues, and no one foreign solid stays favoured, with over one atom a nm² of its foreign elements on the face, through all the doses (in unlimited growth, the precursor's) of the last cycle, or of most of the last ones where they swing. One usually is after some dose, so a real film may be impure. Growth doesn't count as self-limited where a longer dose of the precursor, or of a co-reactant with Al or Zn, was found to raise the deposit steeply, to several layers. All four functionals put every checked deposition from a halide, a carbonyl or RuO4 too far uphill, by about half of its enthalpy's mean size, so a lack of growth, or etching, may be false even where they agree. This model missed our pass mark against published processes (70% of each outcome right, and temperatures within 50 K, better than guessing their median and 75% in order). So did an earlier version, whose cases guided its changes. It ran at its own doses, on flat faces, and is fitted to no case, but wasn't built blind to any. Growth counted, self-limited or not, at any temperature that the paper tried, unless one foreign solid stayed favoured. The figures are rev-vdW-DF2's. Its new cases are too few for a pass. Of 6 processes that grew the metal, it grew it in 3, but all of those are just old cases with one more dose. In 6 that grew an oxide or a nitride, it grew no metal, but nothing else either. For 7 precursors, its temperatures of decomposition were a mean 219 K from the published ones (42% of the absolute temperature; +162 K with its sign), or 120 K (23%; +40 K) if their carbon can become graphite, against 85 K for guessing their median. Many of the published ones are only upper bounds, and one is disputed. On the old cases, which are no test of the changes, it grew the metal in 19 of the 24 that did (RPBE in 4, and rev-vdW-DF2 in 2 if every adsorbate crowds every other), and wrongly in 3 of the 11 that didn't. It was off by 78 K (16%; +58 K) in 18 lowest reported temperatures of growth, against 47 K for guessing, and by 267 K (50%; +255 K) in 8 of decomposition, or 126 K (24%; +37 K) with graphite, against 86 K. Temperatures outside 50 to 650 °C count as those ends, and without graphite 9 of the 15 precursors didn't decompose below 650 °C. Most of the processes that grew the metal burn the ligands of Ru, Rh or Ir, and none confirms the model's growth from a chloride, or of a silicide or an aluminide. The model also missed our pass mark on published processes for Co, Cu, Ni, Pt, W and four nitrides, with no silicide or aluminide among them. They were listed beforehand, but the model was then changed after runs on closely related cycles, and a few weren't calculated. In rev-vdW-DF2 it grew the metal in 13 of 15 that did (7 if every adsorbate crowds every other, and 4 in RPBE), though two of those were only a Cu precursor's own decomposition. The count stayed at 13 until more of nitrogen's steps were added, which made it 14, but that came after these results had been seen, so the gain is no test. It grew the metal in just 2 of 12 more that had been set aside as poorer tests. It grew a conducting nitride in 2 of 10 that did, and only from 450 °C. Of 28 that gave an oxide, another nitride or nothing, it wrongly grew the conductor in 11 (4 with that crowding), and nothing in 14. With O₂ or O₃ as the only co-reactant, all 12 processes of Co, Cu, Ni and W really gave oxides, but it gave the metal in 7. It was off by a mean 122 K (23% of the absolute temperature; +89 K with its sign) in 11 lowest reported temperatures of growth, most of all on the nitrides, against 79 K for guessing their median. In 11 temperatures of decomposition, many only bounds and none on Cu or Ni, it was off by 264 K (51%; +264 K), or 135 K (26%; +84 K) with graphite, against 66 K. Those figures count as 650 °C the 2 that didn't grow below that, and the 7 that didn't decompose (1 with graphite)."], "members": [{"member": "Rh(C2H4)2(acac)", "note": "None up to 923 K in RPBE. Perhaps lower in rev-vdW-DF2, r²SCAN+rVV10 and optB88-vdW. In the model all sites are alike, and each fragment and top has the best place that was found, so on this face every site can act as the step's edge, and the terraces have no paths of their own. The precursor's carbon has no sink in the model's main runs, so any that stays shuts the face, and limits the growth by assumption. A lack of deposition by the precursor alone, or a window's upper end, is therefore no sign that it's stable. Only bare C atoms and chains become graphite, so any other fragments can jam the face, and delay that by over 100 K. Near or below the simulated amounts of C* and O*, DFT's layers rebuild the face or react, so their saturation is unsure, and a real face may go on reacting.", "rev-vdW-DF2": 323.0, "r²SCAN+rVV10": 323.0, "optB88-vdW": 323.0}, {"member": "Rh(C2H4)2Cp", "note": "Perhaps lower in rev-vdW-DF2, r²SCAN+rVV10, optB88-vdW and RPBE. In the model all sites are alike, and each fragment and top has the best place that was found, so on this face every site can act as the step's edge, and the terraces have no paths of their own. As the precursor lands, a ligand already lets go of much of its hold on the metal, so its binding includes that, and its first barriers aren't those of the whole molecule. Whether a search finds such a form is partly chance, and can make similar precursors' binding differ by over 2 eV. The precursor's carbon has no sink in the model's main runs, so any that stays shuts the face, and limits the growth by assumption. A lack of deposition by the precursor alone, or a window's upper end, is therefore no sign that it's stable. Only bare C atoms and chains become graphite, so any other fragments can jam the face, and delay that by over 100 K.", "rev-vdW-DF2": 323.0, "r²SCAN+rVV10": 323.0, "optB88-vdW": 323.0, "RPBE": 323.0}, {"member": "Rh(CH2CHCH2)(CO)2", "note": "Perhaps lower in rev-vdW-DF2, r²SCAN+rVV10, optB88-vdW and RPBE. In the model all sites are alike, and each fragment and top has the best place that was found, so on this face every site can act as the step's edge, and the terraces have no paths of their own. As the precursor lands, a ligand already lets go of much of its hold on the metal, so its binding includes that, and its first barriers aren't those of the whole molecule. Whether a search finds such a form is partly chance, and can make similar precursors' binding differ by over 2 eV. The precursor's carbon has no sink in the model's main runs, so any that stays shuts the face, and limits the growth by assumption. A lack of deposition by the precursor alone, or a window's upper end, is therefore no sign that it's stable. Only bare C atoms and chains become graphite, so any other fragments can jam the face, and delay that by over 100 K. Near or below the simulated amounts of O*, DFT's layers rebuild the face or react, so their saturation is unsure, and a real face may go on reacting.", "rev-vdW-DF2": 323.0, "r²SCAN+rVV10": 323.0, "optB88-vdW": 323.0, "RPBE": 323.0}, {"member": "Rh(CH2CHCH2)3", "note": "Perhaps lower in rev-vdW-DF2, r²SCAN+rVV10, optB88-vdW and RPBE. In the model all sites are alike, and each fragment and top has the best place that was found, so on this face every site can act as the step's edge, and the terraces have no paths of their own. As the precursor lands, a ligand already lets go of much of its hold on the metal, so its binding includes that, and its first barriers aren't those of the whole molecule. Whether a search finds such a form is partly chance, and can make similar precursors' binding differ by over 2 eV. The precursor's carbon has no sink in the model's main runs, so any that stays shuts the face, and limits the growth by assumption. A lack of deposition by the precursor alone, or a window's upper end, is therefore no sign that it's stable. Only bare C atoms and chains become graphite, so any other fragments can jam the face, and delay that by over 100 K.", "rev-vdW-DF2": 323.0, "r²SCAN+rVV10": 323.0, "optB88-vdW": 323.0, "RPBE": 323.0}, {"member": "Rh(CH2CHCHCH2)Cp", "note": "Perhaps lower in rev-vdW-DF2, r²SCAN+rVV10 and optB88-vdW. In the model all sites are alike, and each fragment and top has the best place that was found, so on this face every site can act as the step's edge, and the terraces have no paths of their own. As the precursor lands, a ligand already lets go of much of its hold on the metal, so its binding includes that, and its first barriers aren't those of the whole molecule. Whether a search finds such a form is partly chance, and can make similar precursors' binding differ by over 2 eV. The precursor's carbon has no sink in the model's main runs, so any that stays shuts the face, and limits the growth by assumption. A lack of deposition by the precursor alone, or a window's upper end, is therefore no sign that it's stable. Only bare C atoms and chains become graphite, so any other fragments can jam the face, and delay that by over 100 K.", "rev-vdW-DF2": 323.0, "r²SCAN+rVV10": 323.0, "optB88-vdW": 323.0, "RPBE": 348.0}, {"member": "Rh(EtCp)(chd)", "note": "Perhaps lower in rev-vdW-DF2, r²SCAN+rVV10, optB88-vdW and RPBE. That run has only the shared steps, and may crowd the precursor's own O, N or Si differently, so either result may be false. In the model all sites are alike, and each fragment and top has the best place that was found, so on this face every site can act as the step's edge, and the terraces have no paths of their own. As the precursor lands, a ligand already lets go of much of its hold on the metal, so its binding includes that, and its first barriers aren't those of the whole molecule. Whether a search finds such a form is partly chance, and can make similar precursors' binding differ by over 2 eV. The precursor's carbon has no sink in the model's main runs, so any that stays shuts the face, and limits the growth by assumption. A lack of deposition by the precursor alone, or a window's upper end, is therefore no sign that it's stable. Only bare C atoms and chains become graphite, so any other fragments can jam the face, and delay that by over 100 K.", "rev-vdW-DF2": 323.0, "r²SCAN+rVV10": 323.0, "optB88-vdW": 323.0, "RPBE": 323.0}, {"member": "Rh(EtCp)(cod)", "note": "None up to 923 K in RPBE. Perhaps lower in rev-vdW-DF2, r²SCAN+rVV10 and optB88-vdW. In the model all sites are alike, and each fragment and top has the best place that was found, so on this face every site can act as the step's edge, and the terraces have no paths of their own. As the precursor lands, a ligand already lets go of much of its hold on the metal, so its binding includes that, and its first barriers aren't those of the whole molecule. Whether a search finds such a form is partly chance, and can make similar precursors' binding differ by over 2 eV. The precursor's carbon has no sink in the model's main runs, so any that stays shuts the face, and limits the growth by assumption. A lack of deposition by the precursor alone, or a window's upper end, is therefore no sign that it's stable. Only bare C atoms and chains become graphite, so any other fragments can jam the face, and delay that by over 100 K.", "rev-vdW-DF2": 323.0, "r²SCAN+rVV10": 323.0, "optB88-vdW": 323.0}, {"member": "Rh(MeCp)(chd)", "note": "Perhaps lower in rev-vdW-DF2, r²SCAN+rVV10, optB88-vdW and RPBE. At 125 °C in rev-vdW-DF2; 475 °C in optB88-vdW the deposit rises in step with the precursor's dose, though the precursor alone deposits almost nothing. That run has only the shared steps, and may crowd the precursor's own O, N or Si differently, so either result may be false. In the model all sites are alike, and each fragment and top has the best place that was found, so on this face every site can act as the step's edge, and the terraces have no paths of their own. As the precursor lands, a ligand already lets go of much of its hold on the metal, so its binding includes that, and its first barriers aren't those of the whole molecule. Whether a search finds such a form is partly chance, and can make similar precursors' binding differ by over 2 eV. The precursor's carbon has no sink in the model's main runs, so any that stays shuts the face, and limits the growth by assumption. A lack of deposition by the precursor alone, or a window's upper end, is therefore no sign that it's stable. In the other limit, if its carbon can also become graphite with no barrier, which may be too easy, the precursor alone first goes on depositing at 100 °C in rev-vdW-DF2. Only bare C atoms and chains become graphite, so any other fragments can jam the face, and delay that by over 100 K.", "rev-vdW-DF2": 323.0, "r²SCAN+rVV10": 323.0, "optB88-vdW": 323.0, "RPBE": 323.0}, {"member": "Rh(acac)(CO)2", "note": "Perhaps lower in rev-vdW-DF2, r²SCAN+rVV10, optB88-vdW and RPBE. In the model all sites are alike, and each fragment and top has the best place that was found, so on this face every site can act as the step's edge, and the terraces have no paths of their own. As the precursor lands, a ligand already lets go of much of its hold on the metal, so its binding includes that, and its first barriers aren't those of the whole molecule. Whether a search finds such a form is partly chance, and can make similar precursors' binding differ by over 2 eV. The precursor's carbon has no sink in the model's main runs, so any that stays shuts the face, and limits the growth by assumption. A lack of deposition by the precursor alone, or a window's upper end, is therefore no sign that it's stable. In the other limit, if its carbon can also become graphite with no barrier, which may be too easy, the precursor alone first goes on depositing at 125 °C in rev-vdW-DF2. Only bare C atoms and chains become graphite, so any other fragments can jam the face, and delay that by over 100 K. Near or below the simulated amounts of C* and O*, DFT's layers rebuild the face or react, so their saturation is unsure, and a real face may go on reacting.", "rev-vdW-DF2": 323.0, "r²SCAN+rVV10": 323.0, "optB88-vdW": 323.0, "RPBE": 323.0}, {"member": "Rh(acac)(cod)", "note": "Perhaps lower in rev-vdW-DF2, r²SCAN+rVV10, optB88-vdW and RPBE. In the model all sites are alike, and each fragment and top has the best place that was found, so on this face every site can act as the step's edge, and the terraces have no paths of their own. As the precursor lands, a ligand already lets go of much of its hold on the metal, so its binding includes that, and its first barriers aren't those of the whole molecule. Whether a search finds such a form is partly chance, and can make similar precursors' binding differ by over 2 eV. The precursor's carbon has no sink in the model's main runs, so any that stays shuts the face, and limits the growth by assumption. A lack of deposition by the precursor alone, or a window's upper end, is therefore no sign that it's stable. Only bare C atoms and chains become graphite, so any other fragments can jam the face, and delay that by over 100 K. Near or below the simulated amounts of O*, DFT's layers rebuild the face or react, so their saturation is unsure, and a real face may go on reacting.", "rev-vdW-DF2": 323.0, "r²SCAN+rVV10": 323.0, "optB88-vdW": 323.0, "RPBE": 323.0}, {"member": "Rh(acac)3", "note": "None up to 923 K in RPBE. Perhaps lower in rev-vdW-DF2, r²SCAN+rVV10 and optB88-vdW. In the model all sites are alike, and each fragment and top has the best place that was found, so on this face every site can act as the step's edge, and the terraces have no paths of their own. The precursor's carbon has no sink in the model's main runs, so any that stays shuts the face, and limits the growth by assumption. A lack of deposition by the precursor alone, or a window's upper end, is therefore no sign that it's stable. Only bare C atoms and chains become graphite, so any other fragments can jam the face, and delay that by over 100 K. Near or below the simulated amounts of C* and O*, DFT's layers rebuild the face or react, so their saturation is unsure, and a real face may go on reacting.", "rev-vdW-DF2": 323.0, "r²SCAN+rVV10": 323.0, "optB88-vdW": 323.0}, {"member": "Rh(cod)Cp", "note": "None up to 923 K in RPBE. Perhaps lower in rev-vdW-DF2, r²SCAN+rVV10 and optB88-vdW. In the model all sites are alike, and each fragment and top has the best place that was found, so on this face every site can act as the step's edge, and the terraces have no paths of their own. As the precursor lands, a ligand already lets go of much of its hold on the metal, so its binding includes that, and its first barriers aren't those of the whole molecule. Whether a search finds such a form is partly chance, and can make similar precursors' binding differ by over 2 eV. The precursor's carbon has no sink in the model's main runs, so any that stays shuts the face, and limits the growth by assumption. A lack of deposition by the precursor alone, or a window's upper end, is therefore no sign that it's stable. Only bare C atoms and chains become graphite, so any other fragments can jam the face, and delay that by over 100 K.", "rev-vdW-DF2": 323.0, "r²SCAN+rVV10": 323.0, "optB88-vdW": 323.0}, {"member": "Rh(hfac)(CO)2", "note": "Perhaps lower in rev-vdW-DF2, r²SCAN+rVV10, optB88-vdW and RPBE. In the model all sites are alike, and each fragment and top has the best place that was found, so on this face every site can act as the step's edge, and the terraces have no paths of their own. As the precursor lands, a ligand already lets go of much of its hold on the metal, so its binding includes that, and its first barriers aren't those of the whole molecule. Whether a search finds such a form is partly chance, and can make similar precursors' binding differ by over 2 eV. The precursor's carbon has no sink in the model's main runs, so any that stays shuts the face, and limits the growth by assumption. A lack of deposition by the precursor alone, or a window's upper end, is therefore no sign that it's stable. In the other limit, if its carbon can also become graphite with no barrier, which may be too easy, the precursor alone still stops up to 650 °C in rev-vdW-DF2. Other residues, or fragments that don't reach bare C, can still shut the face, so that is no sign of stability either. Near or below the simulated amounts of O*, DFT's layers rebuild the face or react, so their saturation is unsure, and a real face may go on reacting.", "rev-vdW-DF2": 323.0, "r²SCAN+rVV10": 323.0, "optB88-vdW": 323.0, "RPBE": 323.0}, {"member": "RhCp(CO)2", "note": "Perhaps lower in rev-vdW-DF2, r²SCAN+rVV10 and optB88-vdW. In the model all sites are alike, and each fragment and top has the best place that was found, so on this face every site can act as the step's edge, and the terraces have no paths of their own. As the precursor lands, a ligand already lets go of much of its hold on the metal, so its binding includes that, and its first barriers aren't those of the whole molecule. Whether a search finds such a form is partly chance, and can make similar precursors' binding differ by over 2 eV. The precursor's carbon has no sink in the model's main runs, so any that stays shuts the face, and limits the growth by assumption. A lack of deposition by the precursor alone, or a window's upper end, is therefore no sign that it's stable. In the other limit, if its carbon can also become graphite with no barrier, which may be too easy, the precursor alone first goes on depositing at 350 °C in rev-vdW-DF2. Only bare C atoms and chains become graphite, so any other fragments can jam the face, and delay that by over 100 K. Near or below the simulated amounts of O*, DFT's layers rebuild the face or react, so their saturation is unsure, and a real face may go on reacting.", "rev-vdW-DF2": 323.0, "r²SCAN+rVV10": 323.0, "optB88-vdW": 323.0, "RPBE": 373.0}, {"member": "[RhCl(CO)2]2", "note": "None up to 923 K in rev-vdW-DF2, r²SCAN+rVV10, optB88-vdW and RPBE. In the model all sites are alike, and each fragment and top has the best place that was found, so on this face every site can act as the step's edge, and the terraces have no paths of their own. The precursor's carbon has no sink in the model's main runs, so any that stays shuts the face, and limits the growth by assumption. A lack of deposition by the precursor alone, or a window's upper end, is therefore no sign that it's stable. Only bare C atoms and chains become graphite, so any other fragments can jam the face, and delay that by over 100 K. RhCl3 (which is assumed to be as volatile as RhI3) leaves as fast as its vapour pressure in the model allows at 475 to 575 °C in rev-vdW-DF2; 550 to 650 °C in r²SCAN+rVV10; 525 to 650 °C in optB88-vdW. That rate is an upper bound, and the pressure can be several powers of ten off, so any etching, onset or end of growth there is unsure."}], "agreement": {"margin": 25.0, "all methods but RPBE": {"on_each_member's_sign": {"agree": 14, "disagree": 0}, "on_each_pair's_order": {"agree": 0, "disagree": 0, "too_close_to_tell": 91}}, "all methods": {"on_each_member's_sign": {"agree": 14, "disagree": 0}, "on_each_pair's_order": {"agree": 0, "disagree": 0, "too_close_to_tell": 91}}, "r²SCAN+rVV10 against rev-vdW-DF2": {"on_each_member's_sign": {"agree": 14, "disagree": 0}, "on_each_pair's_order": {"agree": 0, "disagree": 0, "too_close_to_tell": 91}, "mean_difference": 0.0, "mean_absolute_difference_as_percent_of_the_mean_size": 0.0, "mean_absolute_difference_in_changes_between_members_as_percent_of_their_mean_size": null}, "optB88-vdW against rev-vdW-DF2": {"on_each_member's_sign": {"agree": 14, "disagree": 0}, "on_each_pair's_order": {"agree": 0, "disagree": 0, "too_close_to_tell": 91}, "mean_difference": 0.0, "mean_absolute_difference_as_percent_of_the_mean_size": 0.0, "mean_absolute_difference_in_changes_between_members_as_percent_of_their_mean_size": null}, "RPBE against rev-vdW-DF2": {"on_each_member's_sign": {"agree": 10, "disagree": 0}, "on_each_pair's_order": {"agree": 0, "disagree": 0, "too_close_to_tell": 45}, "mean_difference": 7.5, "mean_absolute_difference_as_percent_of_the_mean_size": 2.3, "mean_absolute_difference_in_changes_between_members_as_percent_of_their_mean_size": null}}}, {"quantity": "the lowest temperature at which the precursor by itself goes on depositing if its carbon can also become graphite with no barrier, in K", "methods_and_checks": ["Our own mean-field simulations of thermal ALD on one face of the film, every 25 °C from 50 to 650 °C, with rate constants from plane-wave DFT: rev-vdW-DF2's structures and vibrations, and each functional's single points. Doses are 10 Pa of the precursor for 2 s and 100 Pa of each co-reactant for 10 s. optB88-vdW is close kin to rev-vdW-DF2, and RPBE has no dispersion, which can give a molecule a false barrier to landing. The model has only the film's own surface and buries free carbon only where a quantity says so, so it can miss the decomposition that ends a real window. It assumes that by-products never return, so that an uphill cycle can run, that a dose of Si or B limits itself, and that just one layer of a compound film can react in a cycle, and mixes freely. It also assumes that H and a co-reactant's own species don't crowd the precursor's, though in DFT's layers they do. Many windows rest on that, so a note gives rev-vdW-DF2's value with shared crowding where it differs. Each cycle has its own list of steps, whose choice can change a carbon-bearing precursor's growth hundreds of times, and decide whether there is any. A full layer can jam, since a step's products need their whole size in it, which can give a false lack of growth. Growth counts as the film's where it's near its composition, the precursor doesn't go on depositing with its residues, and no one foreign solid stays favoured, with over one atom a nm² of its foreign elements on the face, through all the doses (in unlimited growth, the precursor's) of the last cycle, or of most of the last ones where they swing. One usually is after some dose, so a real film may be impure. Growth doesn't count as self-limited where a longer dose of the precursor, or of a co-reactant with Al or Zn, was found to raise the deposit steeply, to several layers. All four functionals put every checked deposition from a halide, a carbonyl or RuO4 too far uphill, by about half of its enthalpy's mean size, so a lack of growth, or etching, may be false even where they agree. This model missed our pass mark against published processes (70% of each outcome right, and temperatures within 50 K, better than guessing their median and 75% in order). So did an earlier version, whose cases guided its changes. It ran at its own doses, on flat faces, and is fitted to no case, but wasn't built blind to any. Growth counted, self-limited or not, at any temperature that the paper tried, unless one foreign solid stayed favoured. The figures are rev-vdW-DF2's. Its new cases are too few for a pass. Of 6 processes that grew the metal, it grew it in 3, but all of those are just old cases with one more dose. In 6 that grew an oxide or a nitride, it grew no metal, but nothing else either. For 7 precursors, its temperatures of decomposition were a mean 219 K from the published ones (42% of the absolute temperature; +162 K with its sign), or 120 K (23%; +40 K) if their carbon can become graphite, against 85 K for guessing their median. Many of the published ones are only upper bounds, and one is disputed. On the old cases, which are no test of the changes, it grew the metal in 19 of the 24 that did (RPBE in 4, and rev-vdW-DF2 in 2 if every adsorbate crowds every other), and wrongly in 3 of the 11 that didn't. It was off by 78 K (16%; +58 K) in 18 lowest reported temperatures of growth, against 47 K for guessing, and by 267 K (50%; +255 K) in 8 of decomposition, or 126 K (24%; +37 K) with graphite, against 86 K. Temperatures outside 50 to 650 °C count as those ends, and without graphite 9 of the 15 precursors didn't decompose below 650 °C. Most of the processes that grew the metal burn the ligands of Ru, Rh or Ir, and none confirms the model's growth from a chloride, or of a silicide or an aluminide. The model also missed our pass mark on published processes for Co, Cu, Ni, Pt, W and four nitrides, with no silicide or aluminide among them. They were listed beforehand, but the model was then changed after runs on closely related cycles, and a few weren't calculated. In rev-vdW-DF2 it grew the metal in 13 of 15 that did (7 if every adsorbate crowds every other, and 4 in RPBE), though two of those were only a Cu precursor's own decomposition. The count stayed at 13 until more of nitrogen's steps were added, which made it 14, but that came after these results had been seen, so the gain is no test. It grew the metal in just 2 of 12 more that had been set aside as poorer tests. It grew a conducting nitride in 2 of 10 that did, and only from 450 °C. Of 28 that gave an oxide, another nitride or nothing, it wrongly grew the conductor in 11 (4 with that crowding), and nothing in 14. With O₂ or O₃ as the only co-reactant, all 12 processes of Co, Cu, Ni and W really gave oxides, but it gave the metal in 7. It was off by a mean 122 K (23% of the absolute temperature; +89 K with its sign) in 11 lowest reported temperatures of growth, most of all on the nitrides, against 79 K for guessing their median. In 11 temperatures of decomposition, many only bounds and none on Cu or Ni, it was off by 264 K (51%; +264 K), or 135 K (26%; +84 K) with graphite, against 66 K. Those figures count as 650 °C the 2 that didn't grow below that, and the 7 that didn't decompose (1 with graphite)."], "members": [{"member": "Rh(C2H4)2(acac)", "note": "No temperature can be given in RPBE. In the model all sites are alike, and each fragment and top has the best place that was found, so on this face every site can act as the step's edge, and the terraces have no paths of their own. The precursor's carbon has no sink in the model's main runs, so any that stays shuts the face, and limits the growth by assumption. A lack of deposition by the precursor alone, or a window's upper end, is therefore no sign that it's stable. Only bare C atoms and chains become graphite, so any other fragments can jam the face, and delay that by over 100 K. Near or below the simulated amounts of C* and O*, DFT's layers rebuild the face or react, so their saturation is unsure, and a real face may go on reacting.", "rev-vdW-DF2": 423.0, "r²SCAN+rVV10": 448.0, "optB88-vdW": 423.0}, {"member": "Rh(C2H4)2Cp", "note": "With shared crowding, 473 K. In the model all sites are alike, and each fragment and top has the best place that was found, so on this face every site can act as the step's edge, and the terraces have no paths of their own. As the precursor lands, a ligand already lets go of much of its hold on the metal, so its binding includes that, and its first barriers aren't those of the whole molecule. Whether a search finds such a form is partly chance, and can make similar precursors' binding differ by over 2 eV. The precursor's carbon has no sink in the model's main runs, so any that stays shuts the face, and limits the growth by assumption. A lack of deposition by the precursor alone, or a window's upper end, is therefore no sign that it's stable. Only bare C atoms and chains become graphite, so any other fragments can jam the face, and delay that by over 100 K.", "rev-vdW-DF2": 598.0, "r²SCAN+rVV10": 648.0, "optB88-vdW": 623.0, "RPBE": 448.0}, {"member": "Rh(CH2CHCH2)(CO)2", "note": "In the model all sites are alike, and each fragment and top has the best place that was found, so on this face every site can act as the step's edge, and the terraces have no paths of their own. As the precursor lands, a ligand already lets go of much of its hold on the metal, so its binding includes that, and its first barriers aren't those of the whole molecule. Whether a search finds such a form is partly chance, and can make similar precursors' binding differ by over 2 eV. The precursor's carbon has no sink in the model's main runs, so any that stays shuts the face, and limits the growth by assumption. A lack of deposition by the precursor alone, or a window's upper end, is therefore no sign that it's stable. Only bare C atoms and chains become graphite, so any other fragments can jam the face, and delay that by over 100 K. Near or below the simulated amounts of O*, DFT's layers rebuild the face or react, so their saturation is unsure, and a real face may go on reacting.", "rev-vdW-DF2": 473.0, "r²SCAN+rVV10": 473.0, "optB88-vdW": 498.0, "RPBE": 448.0}, {"member": "Rh(CH2CHCH2)3", "note": "In the model all sites are alike, and each fragment and top has the best place that was found, so on this face every site can act as the step's edge, and the terraces have no paths of their own. As the precursor lands, a ligand already lets go of much of its hold on the metal, so its binding includes that, and its first barriers aren't those of the whole molecule. Whether a search finds such a form is partly chance, and can make similar precursors' binding differ by over 2 eV. The precursor's carbon has no sink in the model's main runs, so any that stays shuts the face, and limits the growth by assumption. A lack of deposition by the precursor alone, or a window's upper end, is therefore no sign that it's stable. Only bare C atoms and chains become graphite, so any other fragments can jam the face, and delay that by over 100 K.", "rev-vdW-DF2": 498.0, "r²SCAN+rVV10": 498.0, "optB88-vdW": 523.0, "RPBE": 473.0}, {"member": "Rh(CH2CHCHCH2)Cp", "note": "With shared crowding, 473 K. In the model all sites are alike, and each fragment and top has the best place that was found, so on this face every site can act as the step's edge, and the terraces have no paths of their own. As the precursor lands, a ligand already lets go of much of its hold on the metal, so its binding includes that, and its first barriers aren't those of the whole molecule. Whether a search finds such a form is partly chance, and can make similar precursors' binding differ by over 2 eV. The precursor's carbon has no sink in the model's main runs, so any that stays shuts the face, and limits the growth by assumption. A lack of deposition by the precursor alone, or a window's upper end, is therefore no sign that it's stable. Only bare C atoms and chains become graphite, so any other fragments can jam the face, and delay that by over 100 K.", "rev-vdW-DF2": 598.0, "r²SCAN+rVV10": 648.0, "optB88-vdW": 623.0, "RPBE": 523.0}, {"member": "Rh(EtCp)(chd)", "note": "Perhaps lower in RPBE. That run has only the shared steps, and may crowd the precursor's own O, N or Si differently, so either result may be false. In the model all sites are alike, and each fragment and top has the best place that was found, so on this face every site can act as the step's edge, and the terraces have no paths of their own. As the precursor lands, a ligand already lets go of much of its hold on the metal, so its binding includes that, and its first barriers aren't those of the whole molecule. Whether a search finds such a form is partly chance, and can make similar precursors' binding differ by over 2 eV. The precursor's carbon has no sink in the model's main runs, so any that stays shuts the face, and limits the growth by assumption. A lack of deposition by the precursor alone, or a window's upper end, is therefore no sign that it's stable. Only bare C atoms and chains become graphite, so any other fragments can jam the face, and delay that by over 100 K.", "rev-vdW-DF2": 548.0, "r²SCAN+rVV10": 573.0, "optB88-vdW": 548.0, "RPBE": 323.0}, {"member": "Rh(EtCp)(cod)", "note": "No temperature can be given in RPBE. In the model all sites are alike, and each fragment and top has the best place that was found, so on this face every site can act as the step's edge, and the terraces have no paths of their own. As the precursor lands, a ligand already lets go of much of its hold on the metal, so its binding includes that, and its first barriers aren't those of the whole molecule. Whether a search finds such a form is partly chance, and can make similar precursors' binding differ by over 2 eV. The precursor's carbon has no sink in the model's main runs, so any that stays shuts the face, and limits the growth by assumption. A lack of deposition by the precursor alone, or a window's upper end, is therefore no sign that it's stable. Only bare C atoms and chains become graphite, so any other fragments can jam the face, and delay that by over 100 K.", "rev-vdW-DF2": 548.0, "r²SCAN+rVV10": 573.0, "optB88-vdW": 548.0}, {"member": "Rh(MeCp)(chd)", "note": "No temperature can be given in RPBE. Perhaps lower in optB88-vdW. With shared crowding, 323 K. At 125 °C in rev-vdW-DF2; 475 °C in optB88-vdW the deposit rises in step with the precursor's dose, though the precursor alone deposits almost nothing. That run has only the shared steps, and may crowd the precursor's own O, N or Si differently, so either result may be false. In the model all sites are alike, and each fragment and top has the best place that was found, so on this face every site can act as the step's edge, and the terraces have no paths of their own. As the precursor lands, a ligand already lets go of much of its hold on the metal, so its binding includes that, and its first barriers aren't those of the whole molecule. Whether a search finds such a form is partly chance, and can make similar precursors' binding differ by over 2 eV. The precursor's carbon has no sink in the model's main runs, so any that stays shuts the face, and limits the growth by assumption. A lack of deposition by the precursor alone, or a window's upper end, is therefore no sign that it's stable. In the other limit, if its carbon can also become graphite with no barrier, which may be too easy, the precursor alone first goes on depositing at 100 °C in rev-vdW-DF2. Only bare C atoms and chains become graphite, so any other fragments can jam the face, and delay that by over 100 K.", "rev-vdW-DF2": 373.0, "r²SCAN+rVV10": 548.0, "optB88-vdW": 323.0}, {"member": "Rh(acac)(CO)2", "note": "In the model all sites are alike, and each fragment and top has the best place that was found, so on this face every site can act as the step's edge, and the terraces have no paths of their own. As the precursor lands, a ligand already lets go of much of its hold on the metal, so its binding includes that, and its first barriers aren't those of the whole molecule. Whether a search finds such a form is partly chance, and can make similar precursors' binding differ by over 2 eV. The precursor's carbon has no sink in the model's main runs, so any that stays shuts the face, and limits the growth by assumption. A lack of deposition by the precursor alone, or a window's upper end, is therefore no sign that it's stable. In the other limit, if its carbon can also become graphite with no barrier, which may be too easy, the precursor alone first goes on depositing at 125 °C in rev-vdW-DF2. Only bare C atoms and chains become graphite, so any other fragments can jam the face, and delay that by over 100 K. Near or below the simulated amounts of C* and O*, DFT's layers rebuild the face or react, so their saturation is unsure, and a real face may go on reacting.", "rev-vdW-DF2": 398.0, "r²SCAN+rVV10": 423.0, "optB88-vdW": 423.0, "RPBE": 398.0}, {"member": "Rh(acac)(cod)", "note": "No temperature can be given in RPBE. In the model all sites are alike, and each fragment and top has the best place that was found, so on this face every site can act as the step's edge, and the terraces have no paths of their own. As the precursor lands, a ligand already lets go of much of its hold on the metal, so its binding includes that, and its first barriers aren't those of the whole molecule. Whether a search finds such a form is partly chance, and can make similar precursors' binding differ by over 2 eV. The precursor's carbon has no sink in the model's main runs, so any that stays shuts the face, and limits the growth by assumption. A lack of deposition by the precursor alone, or a window's upper end, is therefore no sign that it's stable. Only bare C atoms and chains become graphite, so any other fragments can jam the face, and delay that by over 100 K. Near or below the simulated amounts of O*, DFT's layers rebuild the face or react, so their saturation is unsure, and a real face may go on reacting.", "rev-vdW-DF2": 548.0, "r²SCAN+rVV10": 623.0, "optB88-vdW": 523.0}, {"member": "Rh(acac)3", "note": "No temperature can be given in RPBE. In the model all sites are alike, and each fragment and top has the best place that was found, so on this face every site can act as the step's edge, and the terraces have no paths of their own. The precursor's carbon has no sink in the model's main runs, so any that stays shuts the face, and limits the growth by assumption. A lack of deposition by the precursor alone, or a window's upper end, is therefore no sign that it's stable. Only bare C atoms and chains become graphite, so any other fragments can jam the face, and delay that by over 100 K. Near or below the simulated amounts of C* and O*, DFT's layers rebuild the face or react, so their saturation is unsure, and a real face may go on reacting.", "rev-vdW-DF2": 473.0, "r²SCAN+rVV10": 523.0, "optB88-vdW": 473.0}, {"member": "Rh(cod)Cp", "note": "No temperature can be given in RPBE. With shared crowding, 598 K. In the model all sites are alike, and each fragment and top has the best place that was found, so on this face every site can act as the step's edge, and the terraces have no paths of their own. As the precursor lands, a ligand already lets go of much of its hold on the metal, so its binding includes that, and its first barriers aren't those of the whole molecule. Whether a search finds such a form is partly chance, and can make similar precursors' binding differ by over 2 eV. The precursor's carbon has no sink in the model's main runs, so any that stays shuts the face, and limits the growth by assumption. A lack of deposition by the precursor alone, or a window's upper end, is therefore no sign that it's stable. Only bare C atoms and chains become graphite, so any other fragments can jam the face, and delay that by over 100 K.", "rev-vdW-DF2": 573.0, "r²SCAN+rVV10": 623.0, "optB88-vdW": 598.0}, {"member": "Rh(hfac)(CO)2", "note": "No temperature can be given in rev-vdW-DF2, optB88-vdW and RPBE. In the model all sites are alike, and each fragment and top has the best place that was found, so on this face every site can act as the step's edge, and the terraces have no paths of their own. As the precursor lands, a ligand already lets go of much of its hold on the metal, so its binding includes that, and its first barriers aren't those of the whole molecule. Whether a search finds such a form is partly chance, and can make similar precursors' binding differ by over 2 eV. The precursor's carbon has no sink in the model's main runs, so any that stays shuts the face, and limits the growth by assumption. A lack of deposition by the precursor alone, or a window's upper end, is therefore no sign that it's stable. In the other limit, if its carbon can also become graphite with no barrier, which may be too easy, the precursor alone still stops up to 650 °C in rev-vdW-DF2. Other residues, or fragments that don't reach bare C, can still shut the face, so that is no sign of stability either. Near or below the simulated amounts of O*, DFT's layers rebuild the face or react, so their saturation is unsure, and a real face may go on reacting.", "r²SCAN+rVV10": 923.0}, {"member": "RhCp(CO)2", "note": "With shared crowding, 498 K. In the model all sites are alike, and each fragment and top has the best place that was found, so on this face every site can act as the step's edge, and the terraces have no paths of their own. As the precursor lands, a ligand already lets go of much of its hold on the metal, so its binding includes that, and its first barriers aren't those of the whole molecule. Whether a search finds such a form is partly chance, and can make similar precursors' binding differ by over 2 eV. The precursor's carbon has no sink in the model's main runs, so any that stays shuts the face, and limits the growth by assumption. A lack of deposition by the precursor alone, or a window's upper end, is therefore no sign that it's stable. In the other limit, if its carbon can also become graphite with no barrier, which may be too easy, the precursor alone first goes on depositing at 350 °C in rev-vdW-DF2. Only bare C atoms and chains become graphite, so any other fragments can jam the face, and delay that by over 100 K. Near or below the simulated amounts of O*, DFT's layers rebuild the face or react, so their saturation is unsure, and a real face may go on reacting.", "rev-vdW-DF2": 623.0, "r²SCAN+rVV10": 673.0, "optB88-vdW": 623.0, "RPBE": 573.0}, {"member": "[RhCl(CO)2]2", "note": "In the model all sites are alike, and each fragment and top has the best place that was found, so on this face every site can act as the step's edge, and the terraces have no paths of their own. The precursor's carbon has no sink in the model's main runs, so any that stays shuts the face, and limits the growth by assumption. A lack of deposition by the precursor alone, or a window's upper end, is therefore no sign that it's stable. Only bare C atoms and chains become graphite, so any other fragments can jam the face, and delay that by over 100 K. RhCl3 (which is assumed to be as volatile as RhI3) leaves as fast as its vapour pressure in the model allows at 475 to 575 °C in rev-vdW-DF2; 550 to 650 °C in r²SCAN+rVV10; 525 to 650 °C in optB88-vdW. That rate is an upper bound, and the pressure can be several powers of ten off, so any etching, onset or end of growth there is unsure.", "rev-vdW-DF2": 448.0, "r²SCAN+rVV10": 498.0, "optB88-vdW": 473.0, "RPBE": 423.0}], "agreement": {"margin": 25.0, "all methods but RPBE": {"on_each_member's_sign": {"agree": 14, "disagree": 0}, "on_each_pair's_order": {"agree": 56, "disagree": 5, "too_close_to_tell": 30}}, "all methods": {"on_each_member's_sign": {"agree": 14, "disagree": 0}, "on_each_pair's_order": {"agree": 49, "disagree": 9, "too_close_to_tell": 33}}, "rev-vdW-DF2 against r²SCAN+rVV10": {"on_each_member's_sign": {"agree": 14, "disagree": 0}, "on_each_pair's_order": {"agree": 61, "disagree": 4, "too_close_to_tell": 26}, "mean_difference": -46.4, "mean_absolute_difference_as_percent_of_the_mean_size": 8.4, "mean_absolute_difference_in_changes_between_members_as_percent_of_their_mean_size": 42.5}, "optB88-vdW against r²SCAN+rVV10": {"on_each_member's_sign": {"agree": 14, "disagree": 0}, "on_each_pair's_order": {"agree": 59, "disagree": 5, "too_close_to_tell": 27}, "mean_difference": -39.3, "mean_absolute_difference_as_percent_of_the_mean_size": 8.4, "mean_absolute_difference_in_changes_between_members_as_percent_of_their_mean_size": 60.3}, "RPBE against r²SCAN+rVV10": {"on_each_member's_sign": {"agree": 8, "disagree": 0}, "on_each_pair's_order": {"agree": 14, "disagree": 4, "too_close_to_tell": 10}, "mean_difference": -103.0, "mean_absolute_difference_as_percent_of_the_mean_size": 18.6, "mean_absolute_difference_in_changes_between_members_as_percent_of_their_mean_size": 88.1}}}, {"quantity": "the width of the film's window of self-limited growth up to 400 °C, in K (25 for each temperature in it)", "methods_and_checks": ["Our own mean-field simulations of thermal ALD on one face of the film, every 25 °C from 50 to 650 °C, with rate constants from plane-wave DFT: rev-vdW-DF2's structures and vibrations, and each functional's single points. Doses are 10 Pa of the precursor for 2 s and 100 Pa of each co-reactant for 10 s. optB88-vdW is close kin to rev-vdW-DF2, and RPBE has no dispersion, which can give a molecule a false barrier to landing. The model has only the film's own surface and buries free carbon only where a quantity says so, so it can miss the decomposition that ends a real window. It assumes that by-products never return, so that an uphill cycle can run, that a dose of Si or B limits itself, and that just one layer of a compound film can react in a cycle, and mixes freely. It also assumes that H and a co-reactant's own species don't crowd the precursor's, though in DFT's layers they do. Many windows rest on that, so a note gives rev-vdW-DF2's value with shared crowding where it differs. Each cycle has its own list of steps, whose choice can change a carbon-bearing precursor's growth hundreds of times, and decide whether there is any. A full layer can jam, since a step's products need their whole size in it, which can give a false lack of growth. Growth counts as the film's where it's near its composition, the precursor doesn't go on depositing with its residues, and no one foreign solid stays favoured, with over one atom a nm² of its foreign elements on the face, through all the doses (in unlimited growth, the precursor's) of the last cycle, or of most of the last ones where they swing. One usually is after some dose, so a real film may be impure. Growth doesn't count as self-limited where a longer dose of the precursor, or of a co-reactant with Al or Zn, was found to raise the deposit steeply, to several layers. All four functionals put every checked deposition from a halide, a carbonyl or RuO4 too far uphill, by about half of its enthalpy's mean size, so a lack of growth, or etching, may be false even where they agree. This model missed our pass mark against published processes (70% of each outcome right, and temperatures within 50 K, better than guessing their median and 75% in order). So did an earlier version, whose cases guided its changes. It ran at its own doses, on flat faces, and is fitted to no case, but wasn't built blind to any. Growth counted, self-limited or not, at any temperature that the paper tried, unless one foreign solid stayed favoured. The figures are rev-vdW-DF2's. Its new cases are too few for a pass. Of 6 processes that grew the metal, it grew it in 3, but all of those are just old cases with one more dose. In 6 that grew an oxide or a nitride, it grew no metal, but nothing else either. For 7 precursors, its temperatures of decomposition were a mean 219 K from the published ones (42% of the absolute temperature; +162 K with its sign), or 120 K (23%; +40 K) if their carbon can become graphite, against 85 K for guessing their median. Many of the published ones are only upper bounds, and one is disputed. On the old cases, which are no test of the changes, it grew the metal in 19 of the 24 that did (RPBE in 4, and rev-vdW-DF2 in 2 if every adsorbate crowds every other), and wrongly in 3 of the 11 that didn't. It was off by 78 K (16%; +58 K) in 18 lowest reported temperatures of growth, against 47 K for guessing, and by 267 K (50%; +255 K) in 8 of decomposition, or 126 K (24%; +37 K) with graphite, against 86 K. Temperatures outside 50 to 650 °C count as those ends, and without graphite 9 of the 15 precursors didn't decompose below 650 °C. Most of the processes that grew the metal burn the ligands of Ru, Rh or Ir, and none confirms the model's growth from a chloride, or of a silicide or an aluminide. The model also missed our pass mark on published processes for Co, Cu, Ni, Pt, W and four nitrides, with no silicide or aluminide among them. They were listed beforehand, but the model was then changed after runs on closely related cycles, and a few weren't calculated. In rev-vdW-DF2 it grew the metal in 13 of 15 that did (7 if every adsorbate crowds every other, and 4 in RPBE), though two of those were only a Cu precursor's own decomposition. The count stayed at 13 until more of nitrogen's steps were added, which made it 14, but that came after these results had been seen, so the gain is no test. It grew the metal in just 2 of 12 more that had been set aside as poorer tests. It grew a conducting nitride in 2 of 10 that did, and only from 450 °C. Of 28 that gave an oxide, another nitride or nothing, it wrongly grew the conductor in 11 (4 with that crowding), and nothing in 14. With O₂ or O₃ as the only co-reactant, all 12 processes of Co, Cu, Ni and W really gave oxides, but it gave the metal in 7. It was off by a mean 122 K (23% of the absolute temperature; +89 K with its sign) in 11 lowest reported temperatures of growth, most of all on the nitrides, against 79 K for guessing their median. In 11 temperatures of decomposition, many only bounds and none on Cu or Ni, it was off by 264 K (51%; +264 K), or 135 K (26%; +84 K) with graphite, against 66 K. Those figures count as 650 °C the 2 that didn't grow below that, and the 7 that didn't decompose (1 with graphite)."], "members": [{"member": "Rh(C2H4)2(acac)", "note": "The precursor's own deposition leaves 75 K of rev-vdW-DF2's window if its carbon can also become graphite with no barrier. At 250 °C rev-vdW-DF2 favours solid C after Rh(C2H4)2(acac), by 0.89 eV an atom; and RhO2 after O2, by 0.48 eV an atom. The model keeps such atoms on top, for another dose to remove, so a real film may be less pure, or that solid. In the model all sites are alike, and each fragment and top has the best place that was found, so on this face every site can act as the step's edge, and the terraces have no paths of their own. The precursor's carbon has no sink in the model's main runs, so any that stays shuts the face, and limits the growth by assumption. A lack of deposition by the precursor alone, or a window's upper end, is therefore no sign that it's stable. Only bare C atoms and chains become graphite, so any other fragments can jam the face, and delay that by over 100 K. RhO2 leaves as fast as its vapour pressure in the model allows at 350 to 425 °C in RPBE. That rate is an upper bound, and the pressure can be several powers of ten off, so any etching, onset or end of growth there is unsure. At 50 °C in RPBE the cycles don't settle, but swing, and their mean is given. Such swings need the model's uniform layer, and may not be real. Near or below the simulated amounts of C* and O*, DFT's layers rebuild the face or react, so their saturation is unsure, and a real face may go on reacting.", "rev-vdW-DF2": 350.0, "optB88-vdW": 350.0, "RPBE": 0.0}, {"member": "Rh(C2H4)2Cp", "note": "The model keeps such atoms on top, for another dose to remove, so a real film may be less pure, or that solid. In the model all sites are alike, and each fragment and top has the best place that was found, so on this face every site can act as the step's edge, and the terraces have no paths of their own. As the precursor lands, a ligand already lets go of much of its hold on the metal, so its binding includes that, and its first barriers aren't those of the whole molecule. Whether a search finds such a form is partly chance, and can make similar precursors' binding differ by over 2 eV. The precursor's carbon has no sink in the model's main runs, so any that stays shuts the face, and limits the growth by assumption. A lack of deposition by the precursor alone, or a window's upper end, is therefore no sign that it's stable. Only bare C atoms and chains become graphite, so any other fragments can jam the face, and delay that by over 100 K. RhO2 leaves as fast as its vapour pressure in the model allows at 350 to 425 °C in RPBE. That rate is an upper bound, and the pressure can be several powers of ten off, so any etching, onset or end of growth there is unsure. Such swings need the model's uniform layer, and may not be real. Up to 400 °C the film is etched as RhO2 in only some functionals (400 °C in RPBE), so that may be their error. At 400 °C that gas's vapour pressure is about 1e-16 Pa in rev-vdW-DF2, 1e-21 Pa in r²SCAN+rVV10, 1e-17 Pa in optB88-vdW and 1e-4 Pa in RPBE. Near or below the simulated amounts of O*, DFT's layers rebuild the face or react, so their saturation is unsure, and a real face may go on reacting.", "optB88-vdW": 250.0, "RPBE": 250.0}, {"member": "Rh(CH2CHCH2)(CO)2", "note": "With shared crowding, 250 K. The model keeps such atoms on top, for another dose to remove, so a real film may be less pure, or that solid. In the model all sites are alike, and each fragment and top has the best place that was found, so on this face every site can act as the step's edge, and the terraces have no paths of their own. As the precursor lands, a ligand already lets go of much of its hold on the metal, so its binding includes that, and its first barriers aren't those of the whole molecule. Whether a search finds such a form is partly chance, and can make similar precursors' binding differ by over 2 eV. The precursor's carbon has no sink in the model's main runs, so any that stays shuts the face, and limits the growth by assumption. A lack of deposition by the precursor alone, or a window's upper end, is therefore no sign that it's stable. Only bare C atoms and chains become graphite, so any other fragments can jam the face, and delay that by over 100 K. RhO2 leaves as fast as its vapour pressure in the model allows at 350 to 425 °C in RPBE. That rate is an upper bound, and the pressure can be several powers of ten off, so any etching, onset or end of growth there is unsure. Such swings need the model's uniform layer, and may not be real. Near or below the simulated amounts of O*, DFT's layers rebuild the face or react, so their saturation is unsure, and a real face may go on reacting."}, {"member": "Rh(CH2CHCH2)3", "note": "The model keeps such atoms on top, for another dose to remove, so a real film may be less pure, or that solid. In the model all sites are alike, and each fragment and top has the best place that was found, so on this face every site can act as the step's edge, and the terraces have no paths of their own. As the precursor lands, a ligand already lets go of much of its hold on the metal, so its binding includes that, and its first barriers aren't those of the whole molecule. Whether a search finds such a form is partly chance, and can make similar precursors' binding differ by over 2 eV. The precursor's carbon has no sink in the model's main runs, so any that stays shuts the face, and limits the growth by assumption. A lack of deposition by the precursor alone, or a window's upper end, is therefore no sign that it's stable. Only bare C atoms and chains become graphite, so any other fragments can jam the face, and delay that by over 100 K. RhO2 leaves as fast as its vapour pressure in the model allows at 350 to 425 °C in RPBE. That rate is an upper bound, and the pressure can be several powers of ten off, so any etching, onset or end of growth there is unsure. Such swings need the model's uniform layer, and may not be real. Up to 400 °C the film is etched as RhO2 in only some functionals (400 °C in RPBE), so that may be their error. At 400 °C that gas's vapour pressure is about 1e-16 Pa in rev-vdW-DF2, 1e-21 Pa in r²SCAN+rVV10, 1e-17 Pa in optB88-vdW and 1e-4 Pa in RPBE. Near or below the simulated amounts of O*, DFT's layers rebuild the face or react, so their saturation is unsure, and a real face may go on reacting."}, {"member": "Rh(CH2CHCHCH2)Cp", "note": "With shared crowding, 250 K. The model keeps such atoms on top, for another dose to remove, so a real film may be less pure, or that solid. In the model all sites are alike, and each fragment and top has the best place that was found, so on this face every site can act as the step's edge, and the terraces have no paths of their own. As the precursor lands, a ligand already lets go of much of its hold on the metal, so its binding includes that, and its first barriers aren't those of the whole molecule. Whether a search finds such a form is partly chance, and can make similar precursors' binding differ by over 2 eV. The precursor's carbon has no sink in the model's main runs, so any that stays shuts the face, and limits the growth by assumption. A lack of deposition by the precursor alone, or a window's upper end, is therefore no sign that it's stable. Only bare C atoms and chains become graphite, so any other fragments can jam the face, and delay that by over 100 K. RhO2 leaves as fast as its vapour pressure in the model allows at 350 to 425 °C in RPBE. That rate is an upper bound, and the pressure can be several powers of ten off, so any etching, onset or end of growth there is unsure. Such swings need the model's uniform layer, and may not be real. Near or below the simulated amounts of O*, DFT's layers rebuild the face or react, so their saturation is unsure, and a real face may go on reacting.", "optB88-vdW": 250.0}, {"member": "Rh(EtCp)(chd)", "note": "The precursor's own deposition leaves 125 K of rev-vdW-DF2's window if its carbon can also become graphite with no barrier. The model keeps such atoms on top, for another dose to remove, so a real film may be less pure, or that solid. That run has only the shared steps, and may crowd the precursor's own O, N or Si differently, so either result may be false. In the model all sites are alike, and each fragment and top has the best place that was found, so on this face every site can act as the step's edge, and the terraces have no paths of their own. As the precursor lands, a ligand already lets go of much of its hold on the metal, so its binding includes that, and its first barriers aren't those of the whole molecule. Whether a search finds such a form is partly chance, and can make similar precursors' binding differ by over 2 eV. The precursor's carbon has no sink in the model's main runs, so any that stays shuts the face, and limits the growth by assumption. A lack of deposition by the precursor alone, or a window's upper end, is therefore no sign that it's stable. Only bare C atoms and chains become graphite, so any other fragments can jam the face, and delay that by over 100 K. RhO2 leaves as fast as its vapour pressure in the model allows at 350 to 425 °C in RPBE. That rate is an upper bound, and the pressure can be several powers of ten off, so any etching, onset or end of growth there is unsure. Such swings need the model's uniform layer, and may not be real. Up to 400 °C the film is etched as RhO2 in only some functionals (400 °C in RPBE), so that may be their error. At 400 °C that gas's vapour pressure is about 1e-16 Pa in rev-vdW-DF2, 1e-21 Pa in r²SCAN+rVV10, 1e-17 Pa in optB88-vdW and 1e-4 Pa in RPBE. Near or below the simulated amounts of O*, DFT's layers rebuild the face or react, so their saturation is unsure, and a real face may go on reacting.", "r²SCAN+rVV10": 250.0, "optB88-vdW": 250.0, "RPBE": 0.0}, {"member": "Rh(EtCp)(cod)", "note": "With shared crowding, 125 K. The precursor's own deposition leaves 100 K of rev-vdW-DF2's window if its carbon can also become graphite with no barrier. The model keeps such atoms on top, for another dose to remove, so a real film may be less pure, or that solid. In the model all sites are alike, and each fragment and top has the best place that was found, so on this face every site can act as the step's edge, and the terraces have no paths of their own. As the precursor lands, a ligand already lets go of much of its hold on the metal, so its binding includes that, and its first barriers aren't those of the whole molecule. Whether a search finds such a form is partly chance, and can make similar precursors' binding differ by over 2 eV. The precursor's carbon has no sink in the model's main runs, so any that stays shuts the face, and limits the growth by assumption. A lack of deposition by the precursor alone, or a window's upper end, is therefore no sign that it's stable. Only bare C atoms and chains become graphite, so any other fragments can jam the face, and delay that by over 100 K. RhO2 leaves as fast as its vapour pressure in the model allows at 350 to 425 °C in RPBE. That rate is an upper bound, and the pressure can be several powers of ten off, so any etching, onset or end of growth there is unsure. At 50 °C in RPBE the cycles don't settle, but swing, and their mean is given. Such swings need the model's uniform layer, and may not be real. Near or below the simulated amounts of O*, DFT's layers rebuild the face or react, so their saturation is unsure, and a real face may go on reacting.", "rev-vdW-DF2": 250.0, "RPBE": 0.0}, {"member": "Rh(MeCp)(chd)", "note": "With shared crowding, 25 K. The precursor's own deposition leaves 75 K of rev-vdW-DF2's window if its carbon can also become graphite with no barrier. At 250 °C rev-vdW-DF2 favours solid C after Rh(MeCp)(chd), by 0.93 eV an atom; and RhO2 after O2, by 0.48 eV an atom. The model keeps such atoms on top, for another dose to remove, so a real film may be less pure, or that solid. At 125 °C in rev-vdW-DF2; 475 °C in optB88-vdW the deposit rises in step with the precursor's dose, though the precursor alone deposits almost nothing. That run has only the shared steps, and may crowd the precursor's own O, N or Si differently, so either result may be false. In the model all sites are alike, and each fragment and top has the best place that was found, so on this face every site can act as the step's edge, and the terraces have no paths of their own. As the precursor lands, a ligand already lets go of much of its hold on the metal, so its binding includes that, and its first barriers aren't those of the whole molecule. Whether a search finds such a form is partly chance, and can make similar precursors' binding differ by over 2 eV. The precursor's carbon has no sink in the model's main runs, so any that stays shuts the face, and limits the growth by assumption. A lack of deposition by the precursor alone, or a window's upper end, is therefore no sign that it's stable. In the other limit, if its carbon can also become graphite with no barrier, which may be too easy, the precursor alone first goes on depositing at 100 °C in rev-vdW-DF2. Only bare C atoms and chains become graphite, so any other fragments can jam the face, and delay that by over 100 K. RhO2 leaves as fast as its vapour pressure in the model allows at 350 to 425 °C in RPBE. That rate is an upper bound, and the pressure can be several powers of ten off, so any etching, onset or end of growth there is unsure. Growth counts as self-limited at 500 to 550 °C in optB88-vdW, though it's unlimited at a lower temperature. Only thresholds tell the two apart, so it may still rise in step with the dose. At 50 °C in RPBE the cycles don't settle, but swing, and their mean is given. Such swings need the model's uniform layer, and may not be real. Near or below the simulated amounts of O*, DFT's layers rebuild the face or react, so their saturation is unsure, and a real face may go on reacting.", "r²SCAN+rVV10": 250.0, "optB88-vdW": 0.0, "RPBE": 0.0}, {"member": "Rh(acac)(CO)2", "note": "The precursor's own deposition leaves 50 K of rev-vdW-DF2's window if its carbon can also become graphite with no barrier. At 250 °C rev-vdW-DF2 favours solid C after Rh(acac)(CO)2, by 1.11 eV an atom; and RhO2 after O2, by 0.48 eV an atom. The model keeps such atoms on top, for another dose to remove, so a real film may be less pure, or that solid. In the model all sites are alike, and each fragment and top has the best place that was found, so on this face every site can act as the step's edge, and the terraces have no paths of their own. As the precursor lands, a ligand already lets go of much of its hold on the metal, so its binding includes that, and its first barriers aren't those of the whole molecule. Whether a search finds such a form is partly chance, and can make similar precursors' binding differ by over 2 eV. The precursor's carbon has no sink in the model's main runs, so any that stays shuts the face, and limits the growth by assumption. A lack of deposition by the precursor alone, or a window's upper end, is therefore no sign that it's stable. In the other limit, if its carbon can also become graphite with no barrier, which may be too easy, the precursor alone first goes on depositing at 125 °C in rev-vdW-DF2. Only bare C atoms and chains become graphite, so any other fragments can jam the face, and delay that by over 100 K. RhO2 leaves as fast as its vapour pressure in the model allows at 350 to 425 °C in RPBE. That rate is an upper bound, and the pressure can be several powers of ten off, so any etching, onset or end of growth there is unsure. At 125 °C in r²SCAN+rVV10; 50 °C in RPBE the cycles don't settle, but swing, and their mean is given. Such swings need the model's uniform layer, and may not be real. Near or below the simulated amounts of C* and O*, DFT's layers rebuild the face or react, so their saturation is unsure, and a real face may go on reacting.", "rev-vdW-DF2": 350.0, "optB88-vdW": 350.0}, {"member": "Rh(acac)(cod)", "note": "With shared crowding, 250 K. The precursor's own deposition leaves 125 K of rev-vdW-DF2's window if its carbon can also become graphite with no barrier. The model keeps such atoms on top, for another dose to remove, so a real film may be less pure, or that solid. In the model all sites are alike, and each fragment and top has the best place that was found, so on this face every site can act as the step's edge, and the terraces have no paths of their own. As the precursor lands, a ligand already lets go of much of its hold on the metal, so its binding includes that, and its first barriers aren't those of the whole molecule. Whether a search finds such a form is partly chance, and can make similar precursors' binding differ by over 2 eV. The precursor's carbon has no sink in the model's main runs, so any that stays shuts the face, and limits the growth by assumption. A lack of deposition by the precursor alone, or a window's upper end, is therefore no sign that it's stable. Only bare C atoms and chains become graphite, so any other fragments can jam the face, and delay that by over 100 K. RhO2 leaves as fast as its vapour pressure in the model allows at 350 to 425 °C in RPBE. That rate is an upper bound, and the pressure can be several powers of ten off, so any etching, onset or end of growth there is unsure. At 50 °C in RPBE the cycles don't settle, but swing, and their mean is given. Such swings need the model's uniform layer, and may not be real. Near or below the simulated amounts of O*, DFT's layers rebuild the face or react, so their saturation is unsure, and a real face may go on reacting.", "r²SCAN+rVV10": 250.0, "RPBE": 0.0}, {"member": "Rh(acac)3", "note": "The precursor's own deposition leaves 100 K of rev-vdW-DF2's window if its carbon can also become graphite with no barrier. At 250 °C rev-vdW-DF2 favours solid C after Rh(acac)3, by 0.67 eV an atom; and RhO2 after O2, by 0.48 eV an atom. The model keeps such atoms on top, for another dose to remove, so a real film may be less pure, or that solid. In the model all sites are alike, and each fragment and top has the best place that was found, so on this face every site can act as the step's edge, and the terraces have no paths of their own. The precursor's carbon has no sink in the model's main runs, so any that stays shuts the face, and limits the growth by assumption. A lack of deposition by the precursor alone, or a window's upper end, is therefore no sign that it's stable. Only bare C atoms and chains become graphite, so any other fragments can jam the face, and delay that by over 100 K. RhO2 leaves as fast as its vapour pressure in the model allows at 350 to 425 °C in RPBE. That rate is an upper bound, and the pressure can be several powers of ten off, so any etching, onset or end of growth there is unsure. At 100 °C in optB88-vdW; 50 °C in RPBE the cycles don't settle, but swing, and their mean is given. Such swings need the model's uniform layer, and may not be real. Near or below the simulated amounts of C* and O*, DFT's layers rebuild the face or react, so their saturation is unsure, and a real face may go on reacting.", "r²SCAN+rVV10": 250.0, "optB88-vdW": 350.0, "RPBE": 0.0}, {"member": "Rh(cod)Cp", "note": "The precursor's own deposition leaves 125 K of rev-vdW-DF2's window if its carbon can also become graphite with no barrier. The model keeps such atoms on top, for another dose to remove, so a real film may be less pure, or that solid. In the model all sites are alike, and each fragment and top has the best place that was found, so on this face every site can act as the step's edge, and the terraces have no paths of their own. As the precursor lands, a ligand already lets go of much of its hold on the metal, so its binding includes that, and its first barriers aren't those of the whole molecule. Whether a search finds such a form is partly chance, and can make similar precursors' binding differ by over 2 eV. The precursor's carbon has no sink in the model's main runs, so any that stays shuts the face, and limits the growth by assumption. A lack of deposition by the precursor alone, or a window's upper end, is therefore no sign that it's stable. Only bare C atoms and chains become graphite, so any other fragments can jam the face, and delay that by over 100 K. RhO2 leaves as fast as its vapour pressure in the model allows at 350 to 425 °C in RPBE. That rate is an upper bound, and the pressure can be several powers of ten off, so any etching, onset or end of growth there is unsure. Such swings need the model's uniform layer, and may not be real. Near or below the simulated amounts of O*, DFT's layers rebuild the face or react, so their saturation is unsure, and a real face may go on reacting.", "rev-vdW-DF2": 250.0, "r²SCAN+rVV10": 250.0, "RPBE": 0.0}, {"member": "Rh(hfac)(CO)2", "note": "The model keeps such atoms on top, for another dose to remove, so a real film may be less pure, or that solid. In the model all sites are alike, and each fragment and top has the best place that was found, so on this face every site can act as the step's edge, and the terraces have no paths of their own. As the precursor lands, a ligand already lets go of much of its hold on the metal, so its binding includes that, and its first barriers aren't those of the whole molecule. Whether a search finds such a form is partly chance, and can make similar precursors' binding differ by over 2 eV. The precursor's carbon has no sink in the model's main runs, so any that stays shuts the face, and limits the growth by assumption. A lack of deposition by the precursor alone, or a window's upper end, is therefore no sign that it's stable. In the other limit, if its carbon can also become graphite with no barrier, which may be too easy, the precursor alone still stops up to 650 °C in rev-vdW-DF2. Other residues, or fragments that don't reach bare C, can still shut the face, so that is no sign of stability either. RhO2 leaves as fast as its vapour pressure in the model allows at 350 to 425 °C in RPBE. That rate is an upper bound, and the pressure can be several powers of ten off, so any etching, onset or end of growth there is unsure. At 50 °C in RPBE the cycles don't settle, but swing, and their mean is given. Such swings need the model's uniform layer, and may not be real. Near or below the simulated amounts of O*, DFT's layers rebuild the face or react, so their saturation is unsure, and a real face may go on reacting."}, {"member": "RhCp(CO)2", "note": "The model keeps such atoms on top, for another dose to remove, so a real film may be less pure, or that solid. In the model all sites are alike, and each fragment and top has the best place that was found, so on this face every site can act as the step's edge, and the terraces have no paths of their own. As the precursor lands, a ligand already lets go of much of its hold on the metal, so its binding includes that, and its first barriers aren't those of the whole molecule. Whether a search finds such a form is partly chance, and can make similar precursors' binding differ by over 2 eV. The precursor's carbon has no sink in the model's main runs, so any that stays shuts the face, and limits the growth by assumption. A lack of deposition by the precursor alone, or a window's upper end, is therefore no sign that it's stable. In the other limit, if its carbon can also become graphite with no barrier, which may be too easy, the precursor alone first goes on depositing at 350 °C in rev-vdW-DF2. Only bare C atoms and chains become graphite, so any other fragments can jam the face, and delay that by over 100 K. RhO2 leaves as fast as its vapour pressure in the model allows at 350 to 425 °C in RPBE. That rate is an upper bound, and the pressure can be several powers of ten off, so any etching, onset or end of growth there is unsure. At 50 °C in RPBE the cycles don't settle, but swing, and their mean is given. Such swings need the model's uniform layer, and may not be real. Near or below the simulated amounts of O*, DFT's layers rebuild the face or react, so their saturation is unsure, and a real face may go on reacting.", "optB88-vdW": 250.0}, {"member": "[RhCl(CO)2]2", "note": "In the model all sites are alike, and each fragment and top has the best place that was found, so on this face every site can act as the step's edge, and the terraces have no paths of their own. The precursor's carbon has no sink in the model's main runs, so any that stays shuts the face, and limits the growth by assumption. A lack of deposition by the precursor alone, or a window's upper end, is therefore no sign that it's stable. Only bare C atoms and chains become graphite, so any other fragments can jam the face, and delay that by over 100 K. RhCl3 (which is assumed to be as volatile as RhI3) or RhO2 leaves as fast as its vapour pressure in the model allows at 475 to 575 °C in rev-vdW-DF2; 550 to 650 °C in r²SCAN+rVV10; 525 to 650 °C in optB88-vdW; 75 and 350 to 425 °C in RPBE. That rate is an upper bound, and the pressure can be several powers of ten off, so any etching, onset or end of growth there is unsure."}, {"member": "[RhCl(PF3)2]2", "note": "The model keeps such atoms on top, for another dose to remove, so a real film may be less pure, or that solid. In the model all sites are alike, and each fragment and top has the best place that was found, so on this face every site can act as the step's edge, and the terraces have no paths of their own. RhCl3 (which is assumed to be as volatile as RhI3) or RhO2 leaves as fast as its vapour pressure in the model allows at 550 to 625 °C in r²SCAN+rVV10; 525 to 550 °C in optB88-vdW; 75 and 350 to 425 °C in RPBE. That rate is an upper bound, and the pressure can be several powers of ten off, so any etching, onset or end of growth there is unsure. At 100 °C in r²SCAN+rVV10; 50 °C in optB88-vdW the face grows under a layer of RhCl3*, whose volatility is assumed and whose size is rough, so that growth may be false. Near or below the simulated amounts of O*, DFT's layers rebuild the face or react, so their saturation is unsure, and a real face may go on reacting."}]}]}